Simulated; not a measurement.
{"series": "Thermal ALD on Ru(0001) with O2", "what_changes": "the metal's precursor", "about": "These values are gathered from the members' own records, and the series may have further members that aren't given here. A pair of members is compared in the methods that have both. The methods disagree on it if two put it in opposite orders, each by more than any stated margin, and it's otherwise too close to tell if one is within that margin. Signs are counted likewise. A percentage is null where the mean size is within the margin. Agreement between methods doesn't show that they're right.", "quantities": [{"quantity": "the lowest temperature at which the film grows, limited or not, in K", "methods_and_checks": ["Our own mean-field simulations of thermal ALD on one face of the film, every 25 °C from 50 to 650 °C, with rate constants from plane-wave DFT: rev-vdW-DF2's structures and vibrations, and each functional's single points. The model has only the film's own surface and buries free carbon only where a quantity says so, so it can miss the decomposition that ends a real window. It assumes that by-products never return, so that an uphill cycle can run, that a dose of Si or B limits itself, and that just one layer of a compound film can react in a cycle, and mixes freely. It also assumes that H and a co-reactant's own species don't crowd the precursor's, though in DFT's layers they do. Many windows rest on that, so a note gives rev-vdW-DF2's value with shared crowding where it differs. Each cycle has its own list of steps, whose choice can change a carbon-bearing precursor's growth hundreds of times, and decide whether there is any. A full layer can jam, since a step's products need their whole size in it, which can give a false lack of growth. Growth can be very sensitive to those sizes: making one residue 7% smaller cut one cycle's a hundredfold, and giving fragments that differ only in H their own sizes, in place of one, moved some onsets by over 200 K, in several functionals alike. Growth counts as the film's where it's near its composition, the precursor doesn't go on depositing with its residues, and no one foreign solid stays favoured, with over one atom a nm² of its foreign elements on the face, through all the doses (in unlimited growth, the precursor's) of the last cycle, or of most of the last ones where they swing. One usually is after some dose, so a real film may be impure. Growth doesn't count as self-limited where a longer dose of the precursor, or of a co-reactant with Al or Zn, was found to raise the deposit steeply, to several layers. All four functionals put every checked deposition from a halide, a carbonyl or RuO4 too far uphill, by about half of its enthalpy's mean size, so a lack of growth, or etching, may be false even where they agree. This model missed our pass mark against published processes (70% of each outcome right, and temperatures within 50 K, better than guessing their median and 75% in order). So did an earlier version, whose cases guided its changes. It ran at its own doses, on flat faces, and is fitted to no case, but wasn't built blind to any. Growth counted, self-limited or not, at any temperature that the paper tried, unless one foreign solid stayed favoured. The figures are rev-vdW-DF2's. Its new cases are too few for a pass. Of 6 processes that grew the metal, it grew it in 3, but all of those are just old cases with one more dose. In 6 that grew an oxide or a nitride, it grew no metal, but nothing else either. For 7 precursors, its temperatures of decomposition were a mean 219 K from the published ones (42% of the absolute temperature; +162 K with its sign), or 120 K (23%; +40 K) if their carbon can become graphite, against 85 K for guessing their median. Many of the published ones are only upper bounds, and one is disputed. On the old cases, which are no test of the changes, it grew the metal in 19 of the 24 that did (RPBE in 4, and rev-vdW-DF2 in 2 if every adsorbate crowds every other), and wrongly in 3 of the 11 that didn't. It was off by 78 K (16%; +58 K) in 18 lowest reported temperatures of growth, against 47 K for guessing, and by 267 K (50%; +255 K) in 8 of decomposition, or 126 K (24%; +37 K) with graphite, against 86 K. Temperatures outside 50 to 650 °C count as those ends, and without graphite 9 of the 15 precursors didn't decompose below 650 °C. Most of the processes that grew the metal burn the ligands of Ru, Rh or Ir, and none confirms the model's growth from a chloride, or of a silicide or an aluminide. The model also missed our pass mark on published processes for Co, Cu, Ni, Pt, W and four nitrides, with no silicide or aluminide among them. They were listed beforehand, but the model was then changed after runs on closely related cycles, and a few weren't calculated. In rev-vdW-DF2 it grew the metal in 13 of 15 that did (7 if every adsorbate crowds every other, and 4 in RPBE), though two of those were only a Cu precursor's own decomposition. The count stayed at 13 until more of nitrogen's steps were added, which made it 14, but that came after these results had been seen, so the gain is no test. It grew the metal in just 2 of 12 more that had been set aside as poorer tests. It grew a conducting nitride in 2 of 10 that did, and only from 450 °C. Of 28 that gave an oxide, another nitride or nothing, it wrongly grew the conductor in 11 (4 with that crowding), and nothing in 14. With O₂ or O₃ as the only co-reactant, all 12 processes of Co, Cu, Ni and W really gave oxides, but it gave the metal in 7. It was off by a mean 122 K (23% of the absolute temperature; +89 K with its sign) in 11 lowest reported temperatures of growth, most of all on the nitrides, against 79 K for guessing their median. In 11 temperatures of decomposition, many only bounds and none on Cu or Ni, it was off by 264 K (51%; +264 K), or 135 K (26%; +84 K) with graphite, against 66 K. Those figures count as 650 °C the 2 that didn't grow below that, and the 7 that didn't decompose (1 with graphite)."], "members": [{"member": "Ru(C2H5)Cp(CO)2", "note": "With shared crowding, none. How much of it would form wasn't calculated. At 325 °C rev-vdW-DF2 favours solid C after Ru(C2H5)Cp(CO)2, by 0.87 eV an atom; and RuO2 after O2, by 0.66 eV an atom. The model keeps such atoms on top, for another dose to remove, so a real film may be less pure, or that solid. The precursor's carbon has no sink in the model's main runs, so any that stays shuts the face, and limits the growth by assumption. A lack of deposition by the precursor alone, or a window's upper end, is therefore no sign that it's stable. In the other limit, if its carbon can also become graphite with no barrier, which may be too easy, the precursor alone first goes on depositing at 375 °C in rev-vdW-DF2. RuO2 leaves as fast as its vapour pressure in the model allows at 500 °C in RPBE. That rate is an upper bound, and the pressure can be several powers of ten off, so any etching, onset or end of growth there is unsure. Up to 400 °C the film is etched as RuO4 in only some functionals (375 to 400 °C in RPBE), so that may be their error.", "rev-vdW-DF2": 498.0}, {"member": "Ru(C6H6)(chd)", "note": "None up to 923 K in RPBE. With shared crowding, none. How much of it would form wasn't calculated. At 350 °C rev-vdW-DF2 favours solid C after Ru(C6H6)(chd), by 0.57 eV an atom; and RuO2 after O2, by 0.64 eV an atom. The model keeps such atoms on top, for another dose to remove, so a real film may be less pure, or that solid. Its outcome depends on steps whose tops weren't found. The precursor's carbon has no sink in the model's main runs, so any that stays shuts the face, and limits the growth by assumption. A lack of deposition by the precursor alone, or a window's upper end, is therefore no sign that it's stable. In the other limit, if its carbon can also become graphite with no barrier, which may be too easy, the precursor alone first goes on depositing at 50 °C in rev-vdW-DF2. RuO2 leaves as fast as its vapour pressure in the model allows at 500 °C in RPBE. That rate is an upper bound, and the pressure can be several powers of ten off, so any etching, onset or end of growth there is unsure. Up to 400 °C the film is etched as RuO4 in only some functionals (350 to 400 °C in RPBE), so that may be their error.", "r²SCAN+rVV10": 598.0, "optB88-vdW": 598.0}, {"member": "Ru(C6H6)(tmm)", "note": "None up to 923 K in RPBE. With shared crowding, none. How much of it would form wasn't calculated. At 325 °C rev-vdW-DF2 favours solid C after Ru(C6H6)(tmm), by 0.70 eV an atom; and RuO2 after O2, by 0.66 eV an atom. The model keeps such atoms on top, for another dose to remove, so a real film may be less pure, or that solid. The precursor's carbon has no sink in the model's main runs, so any that stays shuts the face, and limits the growth by assumption. A lack of deposition by the precursor alone, or a window's upper end, is therefore no sign that it's stable. In the other limit, if its carbon can also become graphite with no barrier, which may be too easy, the precursor alone first goes on depositing at 275 °C in rev-vdW-DF2. RuO2 leaves as fast as its vapour pressure in the model allows at 500 °C in RPBE. That rate is an upper bound, and the pressure can be several powers of ten off, so any etching, onset or end of growth there is unsure. Up to 400 °C the film is etched as RuO4 in only some functionals (350 to 400 °C in RPBE), so that may be their error.", "r²SCAN+rVV10": 623.0}, {"member": "Ru(CH2CHCH2)2(cod)", "note": "None up to 923 K in RPBE. With shared crowding, none. The cycles already deposit from 648 K in rev-vdW-DF2 (solid C), 723 K in r²SCAN+rVV10 (solid RuO2) and 673 K in optB88-vdW (solid C), and only the favouring of that solid keeps this from counting. How much of it would form wasn't calculated. At 400 °C rev-vdW-DF2 favours solid C after Ru(CH2CHCH2)2(cod), by 0.53 eV an atom; and RuO2 after O2, by 0.59 eV an atom. The model keeps such atoms on top, for another dose to remove, so a real film may be less pure, or that solid. The precursor's carbon has no sink in the model's main runs, so any that stays shuts the face, and limits the growth by assumption. A lack of deposition by the precursor alone, or a window's upper end, is therefore no sign that it's stable. In the other limit, if its carbon can also become graphite with no barrier, which may be too easy, the precursor alone first goes on depositing at 350 °C in rev-vdW-DF2. RuO2 leaves as fast as its vapour pressure in the model allows at 500 °C in RPBE. That rate is an upper bound, and the pressure can be several powers of ten off, so any etching, onset or end of growth there is unsure. At 350 to 375 °C in rev-vdW-DF2; 400 °C in optB88-vdW the cycles don't settle, but swing, and their mean is given. Such swings need the model's uniform layer, and may not be real. Up to 400 °C the film is etched as RuO4 in only some functionals (350 to 400 °C in RPBE), so that may be their error.", "rev-vdW-DF2": 673.0, "r²SCAN+rVV10": 748.0, "optB88-vdW": 698.0}, {"member": "Ru(CH2CHCHCH2)(CO)3", "note": "With shared crowding, none. How much of it would form wasn't calculated. At 275 °C rev-vdW-DF2 favours solid C after Ru(CH2CHCHCH2)(CO)3, by 1.00 eV an atom; and RuO2 after O2, by 0.70 eV an atom. The model keeps such atoms on top, for another dose to remove, so a real film may be less pure, or that solid. As the precursor lands, a ligand already lets go of much of its hold on the metal, so its binding includes that, and its first barriers aren't those of the whole molecule. Whether a search finds such a form is partly chance, and can make similar precursors' binding differ by over 2 eV. The precursor's carbon has no sink in the model's main runs, so any that stays shuts the face, and limits the growth by assumption. A lack of deposition by the precursor alone, or a window's upper end, is therefore no sign that it's stable. In the other limit, if its carbon can also become graphite with no barrier, which may be too easy, the precursor alone first goes on depositing at 250 °C in rev-vdW-DF2. RuO2 leaves as fast as its vapour pressure in the model allows at 500 °C in RPBE. That rate is an upper bound, and the pressure can be several powers of ten off, so any etching, onset or end of growth there is unsure.", "rev-vdW-DF2": 398.0, "r²SCAN+rVV10": 398.0, "optB88-vdW": 498.0, "RPBE": 473.0}, {"member": "Ru(CH2CHCHCH2)(PhEt)", "note": "With shared crowding, none. How much of it would form wasn't calculated. At 350 °C rev-vdW-DF2 favours solid C after Ru(CH2CHCHCH2)(PhEt), by 0.79 eV an atom; and RuO2 after O2, by 0.64 eV an atom. The model keeps such atoms on top, for another dose to remove, so a real film may be less pure, or that solid. As the precursor lands, a ligand already lets go of much of its hold on the metal, so its binding includes that, and its first barriers aren't those of the whole molecule. Whether a search finds such a form is partly chance, and can make similar precursors' binding differ by over 2 eV. The precursor's carbon has no sink in the model's main runs, so any that stays shuts the face, and limits the growth by assumption. A lack of deposition by the precursor alone, or a window's upper end, is therefore no sign that it's stable. In the other limit, if its carbon can also become graphite with no barrier, which may be too easy, the precursor alone first goes on depositing at 200 °C in rev-vdW-DF2. RuO2 leaves as fast as its vapour pressure in the model allows at 500 °C in RPBE. That rate is an upper bound, and the pressure can be several powers of ten off, so any etching, onset or end of growth there is unsure. ", "r²SCAN+rVV10": 623.0, "optB88-vdW": 623.0}, {"member": "Ru(CH3)Cp(CO)2", "note": "With shared crowding, none. The cycles already deposit from 498 K in r²SCAN+rVV10 (solid RuO2), and only the favouring of that solid keeps this from counting. How much of it would form wasn't calculated. At 325 °C rev-vdW-DF2 favours solid C after Ru(CH3)Cp(CO)2, by 0.91 eV an atom; and RuO2 after O2, by 0.66 eV an atom. The model keeps such atoms on top, for another dose to remove, so a real film may be less pure, or that solid. The precursor's carbon has no sink in the model's main runs, so any that stays shuts the face, and limits the growth by assumption. A lack of deposition by the precursor alone, or a window's upper end, is therefore no sign that it's stable. In the other limit, if its carbon can also become graphite with no barrier, which may be too easy, the precursor alone first goes on depositing at 400 °C in rev-vdW-DF2. RuO2 leaves as fast as its vapour pressure in the model allows at 500 °C in RPBE. That rate is an upper bound, and the pressure can be several powers of ten off, so any etching, onset or end of growth there is unsure. Up to 400 °C the film is etched as RuO4 in only some functionals (375 °C in RPBE), so that may be their error.", "rev-vdW-DF2": 498.0, "RPBE": 548.0}, {"member": "Ru(CO)5", "note": "Perhaps lower in rev-vdW-DF2, optB88-vdW and RPBE. With shared crowding, none. How much of it would form wasn't calculated. At 75 °C rev-vdW-DF2 favours solid RuO2 after O2, by 0.86 eV an atom. The model keeps such atoms on top, for another dose to remove, so a real film may be less pure, or that solid. The precursor's carbon has no sink in the model's main runs, so any that stays shuts the face, and limits the growth by assumption. A lack of deposition by the precursor alone, or a window's upper end, is therefore no sign that it's stable. In the other limit, if its carbon can also become graphite with no barrier, which may be too easy, the precursor alone first goes on depositing at 75 °C in rev-vdW-DF2. RuO2 leaves as fast as its vapour pressure in the model allows at 500 °C in RPBE. That rate is an upper bound, and the pressure can be several powers of ten off, so any etching, onset or end of growth there is unsure."}, {"member": "Ru(EtCp)(dmpd)", "note": "None up to 923 K in RPBE. With shared crowding, none. How much of it would form wasn't calculated. At 375 °C rev-vdW-DF2 favours solid C after Ru(EtCp)(dmpd), by 0.73 eV an atom; and RuO2 after O2, by 0.61 eV an atom. The model keeps such atoms on top, for another dose to remove, so a real film may be less pure, or that solid. The precursor's carbon has no sink in the model's main runs, so any that stays shuts the face, and limits the growth by assumption. A lack of deposition by the precursor alone, or a window's upper end, is therefore no sign that it's stable. In the other limit, if its carbon can also become graphite with no barrier, which may be too easy, the precursor alone first goes on depositing at 250 °C in rev-vdW-DF2. RuO2 leaves as fast as its vapour pressure in the model allows at 500 °C in RPBE. That rate is an upper bound, and the pressure can be several powers of ten off, so any etching, onset or end of growth there is unsure. Up to 400 °C the film is etched as RuO4 in only some functionals (350 to 400 °C in RPBE), so that may be their error.", "rev-vdW-DF2": 598.0, "r²SCAN+rVV10": 648.0, "optB88-vdW": 598.0}, {"member": "Ru(EtCp)2", "note": "None up to 923 K in RPBE. With shared crowding, none. How much of it would form wasn't calculated. At 350 °C rev-vdW-DF2 favours solid C after Ru(EtCp)2, by 0.61 eV an atom; and RuO2 after O2, by 0.64 eV an atom. The model keeps such atoms on top, for another dose to remove, so a real film may be less pure, or that solid. The precursor's carbon has no sink in the model's main runs, so any that stays shuts the face, and limits the growth by assumption. A lack of deposition by the precursor alone, or a window's upper end, is therefore no sign that it's stable. In the other limit, if its carbon can also become graphite with no barrier, which may be too easy, the precursor alone first goes on depositing at 250 °C in rev-vdW-DF2. RuO2 leaves as fast as its vapour pressure in the model allows at 500 °C in RPBE. That rate is an upper bound, and the pressure can be several powers of ten off, so any etching, onset or end of growth there is unsure. Up to 400 °C the film is etched as RuO4 in only some functionals (350 to 400 °C in RPBE), so that may be their error.", "r²SCAN+rVV10": 623.0, "optB88-vdW": 598.0}, {"member": "Ru(Me-amd)2(CO)2", "note": "None up to 923 K in RPBE. With shared crowding, none. How much of it would form wasn't calculated. At 325 °C rev-vdW-DF2 favours solid C after Ru(Me-amd)2(CO)2, by 1.00 eV an atom; and RuO2 after O2, by 0.66 eV an atom. The model keeps such atoms on top, for another dose to remove, so a real film may be less pure, or that solid. As the precursor lands, a ligand already lets go of much of its hold on the metal, so its binding includes that, and its first barriers aren't those of the whole molecule. Whether a search finds such a form is partly chance, and can make similar precursors' binding differ by over 2 eV. The precursor's carbon has no sink in the model's main runs, so any that stays shuts the face, and limits the growth by assumption. A lack of deposition by the precursor alone, or a window's upper end, is therefore no sign that it's stable. RuO2 leaves as fast as its vapour pressure in the model allows at 500 °C in RPBE. That rate is an upper bound, and the pressure can be several powers of ten off, so any etching, onset or end of growth there is unsure. Up to 400 °C the film is etched as RuO4 in only some functionals (350 to 400 °C in RPBE), so that may be their error.", "rev-vdW-DF2": 498.0, "optB88-vdW": 498.0}, {"member": "Ru(MeCp)2", "note": "None up to 923 K in RPBE. With shared crowding, none. How much of it would form wasn't calculated. At 350 °C rev-vdW-DF2 favours solid C after Ru(MeCp)2, by 0.68 eV an atom; and RuO2 after O2, by 0.64 eV an atom. The model keeps such atoms on top, for another dose to remove, so a real film may be less pure, or that solid. The precursor's carbon has no sink in the model's main runs, so any that stays shuts the face, and limits the growth by assumption. A lack of deposition by the precursor alone, or a window's upper end, is therefore no sign that it's stable. In the other limit, if its carbon can also become graphite with no barrier, which may be too easy, the precursor alone first goes on depositing at 375 °C in rev-vdW-DF2. RuO2 leaves as fast as its vapour pressure in the model allows at 500 °C in RPBE. That rate is an upper bound, and the pressure can be several powers of ten off, so any etching, onset or end of growth there is unsure. Up to 400 °C the film is etched as RuO4 in only some functionals (350 to 400 °C in RPBE), so that may be their error.", "r²SCAN+rVV10": 623.0, "optB88-vdW": 598.0}, {"member": "Ru(PF3)5", "note": "None up to 923 K in rev-vdW-DF2 and RPBE. How much of it would form wasn't calculated. RuO2 leaves as fast as its vapour pressure in the model allows at 500 °C in RPBE. That rate is an upper bound, and the pressure can be several powers of ten off, so any etching, onset or end of growth there is unsure. Up to 400 °C the film is etched as RuO4 in only some functionals (350 to 400 °C in RPBE), so that may be their error.", "r²SCAN+rVV10": 598.0, "optB88-vdW": 623.0}, {"member": "Ru(PhEt)(chd)", "note": "None up to 923 K in RPBE. With shared crowding, none. How much of it would form wasn't calculated. At 350 °C rev-vdW-DF2 favours solid C after Ru(PhEt)(chd), by 0.70 eV an atom; and RuO2 after O2, by 0.64 eV an atom. The model keeps such atoms on top, for another dose to remove, so a real film may be less pure, or that solid. The precursor's carbon has no sink in the model's main runs, so any that stays shuts the face, and limits the growth by assumption. A lack of deposition by the precursor alone, or a window's upper end, is therefore no sign that it's stable. In the other limit, if its carbon can also become graphite with no barrier, which may be too easy, the precursor alone first goes on depositing at 225 °C in rev-vdW-DF2. RuO2 leaves as fast as its vapour pressure in the model allows at 500 °C in RPBE. That rate is an upper bound, and the pressure can be several powers of ten off, so any etching, onset or end of growth there is unsure. At 225 °C in rev-vdW-DF2 the cycles don't settle, but swing, and their mean is given. Such swings need the model's uniform layer, and may not be real. Up to 400 °C the film is etched as RuO4 in only some functionals (350 to 400 °C in RPBE), so that may be their error.", "r²SCAN+rVV10": 648.0, "optB88-vdW": 623.0}, {"member": "Ru(acac)2(CO)2", "note": "None up to 923 K in RPBE. With shared crowding, none. The cycles already deposit from 398 K in r²SCAN+rVV10 (solid RuO2), and only the favouring of that solid keeps this from counting. How much of it would form wasn't calculated. At 250 °C rev-vdW-DF2 favours solid C after Ru(acac)2(CO)2, by 0.85 eV an atom; and RuO2 after O2, by 0.72 eV an atom. The model keeps such atoms on top, for another dose to remove, so a real film may be less pure, or that solid. The precursor's carbon has no sink in the model's main runs, so any that stays shuts the face, and limits the growth by assumption. A lack of deposition by the precursor alone, or a window's upper end, is therefore no sign that it's stable. RuO2 leaves as fast as its vapour pressure in the model allows at 500 °C in RPBE. That rate is an upper bound, and the pressure can be several powers of ten off, so any etching, onset or end of growth there is unsure. Up to 400 °C the film is etched as RuO4 in only some functionals (350 to 400 °C in RPBE), so that may be their error.", "r²SCAN+rVV10": 423.0, "optB88-vdW": 423.0}, {"member": "Ru(acac)3", "note": "None up to 923 K in RPBE. With shared crowding, none. How much of it would form wasn't calculated. At 300 °C rev-vdW-DF2 favours solid C after Ru(acac)3, by 0.80 eV an atom; and RuO2 after O2, by 0.68 eV an atom. The model keeps such atoms on top, for another dose to remove, so a real film may be less pure, or that solid. The precursor's carbon has no sink in the model's main runs, so any that stays shuts the face, and limits the growth by assumption. A lack of deposition by the precursor alone, or a window's upper end, is therefore no sign that it's stable. RuO2 leaves as fast as its vapour pressure in the model allows at 500 °C in RPBE. That rate is an upper bound, and the pressure can be several powers of ten off, so any etching, onset or end of growth there is unsure. Up to 400 °C the film is etched as RuO4 in only some functionals (350 to 400 °C in RPBE), so that may be their error.", "r²SCAN+rVV10": 473.0, "optB88-vdW": 473.0}, {"member": "Ru(chd)(CO)3", "note": "Perhaps lower in rev-vdW-DF2. With shared crowding, none. How much of it would form wasn't calculated. At 75 °C rev-vdW-DF2 favours solid RuO2 after O2, by 0.86 eV an atom. The model keeps such atoms on top, for another dose to remove, so a real film may be less pure, or that solid. The precursor's carbon has no sink in the model's main runs, so any that stays shuts the face, and limits the growth by assumption. A lack of deposition by the precursor alone, or a window's upper end, is therefore no sign that it's stable. RuO2 leaves as fast as its vapour pressure in the model allows at 500 °C in RPBE. That rate is an upper bound, and the pressure can be several powers of ten off, so any etching, onset or end of growth there is unsure.", "r²SCAN+rVV10": 398.0, "optB88-vdW": 348.0}, {"member": "Ru(cod)(CO)3", "note": "With shared crowding, none. The cycles already deposit from 623 K in rev-vdW-DF2 (solid C), 598 K in r²SCAN+rVV10 (solid C) and 648 K in optB88-vdW (solid C), and only the favouring of that solid keeps this from counting. How much of it would form wasn't calculated. At 400 °C rev-vdW-DF2 favours solid C after Ru(cod)(CO)3, by 1.14 eV an atom; and RuO2 after O2, by 0.59 eV an atom. The model keeps such atoms on top, for another dose to remove, so a real film may be less pure, or that solid. The precursor's carbon has no sink in the model's main runs, so any that stays shuts the face, and limits the growth by assumption. A lack of deposition by the precursor alone, or a window's upper end, is therefore no sign that it's stable. In the other limit, if its carbon can also become graphite with no barrier, which may be too easy, the precursor alone first goes on depositing at 325 °C in rev-vdW-DF2. RuO2 leaves as fast as its vapour pressure in the model allows at 500 °C in RPBE. That rate is an upper bound, and the pressure can be several powers of ten off, so any etching, onset or end of growth there is unsure. At 325 to 375 °C in rev-vdW-DF2; 325 °C in r²SCAN+rVV10; 350 to 400 °C in optB88-vdW; 375 to 400 °C in RPBE the cycles don't settle, but swing, and their mean is given. Such swings need the model's uniform layer, and may not be real. Up to 400 °C the film is etched as RuO4 in only some functionals (350 to 400 °C in RPBE), so that may be their error.", "rev-vdW-DF2": 673.0, "r²SCAN+rVV10": 623.0, "optB88-vdW": 673.0, "RPBE": 698.0}, {"member": "Ru(cymene)(chd)", "note": "None up to 923 K in RPBE. With shared crowding, none. How much of it would form wasn't calculated. At 350 °C rev-vdW-DF2 favours solid C after Ru(cymene)(chd), by 0.65 eV an atom; and RuO2 after O2, by 0.64 eV an atom. The model keeps such atoms on top, for another dose to remove, so a real film may be less pure, or that solid. The precursor's carbon has no sink in the model's main runs, so any that stays shuts the face, and limits the growth by assumption. A lack of deposition by the precursor alone, or a window's upper end, is therefore no sign that it's stable. In the other limit, if its carbon can also become graphite with no barrier, which may be too easy, the precursor alone first goes on depositing at 250 °C in rev-vdW-DF2. RuO2 leaves as fast as its vapour pressure in the model allows at 500 °C in RPBE. That rate is an upper bound, and the pressure can be several powers of ten off, so any etching, onset or end of growth there is unsure. Up to 400 °C the film is etched as RuO4 in only some functionals (350 to 400 °C in RPBE), so that may be their error.", "r²SCAN+rVV10": 623.0, "optB88-vdW": 623.0}, {"member": "Ru(cymene)(tmm)", "note": "None up to 923 K in RPBE. With shared crowding, none. How much of it would form wasn't calculated. At 350 °C rev-vdW-DF2 favours solid C after Ru(cymene)(tmm), by 0.78 eV an atom; and RuO2 after O2, by 0.64 eV an atom. The model keeps such atoms on top, for another dose to remove, so a real film may be less pure, or that solid. The precursor's carbon has no sink in the model's main runs, so any that stays shuts the face, and limits the growth by assumption. A lack of deposition by the precursor alone, or a window's upper end, is therefore no sign that it's stable. In the other limit, if its carbon can also become graphite with no barrier, which may be too easy, the precursor alone first goes on depositing at 250 °C in rev-vdW-DF2. RuO2 leaves as fast as its vapour pressure in the model allows at 500 °C in RPBE. That rate is an upper bound, and the pressure can be several powers of ten off, so any etching, onset or end of growth there is unsure. Up to 400 °C the film is etched as RuO4 in only some functionals (350 to 400 °C in RPBE), so that may be their error.", "r²SCAN+rVV10": 623.0}, {"member": "Ru(dmbd)(CO)3", "note": "With shared crowding, none. The cycles already deposit from 473 K in optB88-vdW (solid RuO2), and only the favouring of that solid keeps this from counting. How much of it would form wasn't calculated. At 325 °C rev-vdW-DF2 favours solid C after Ru(dmbd)(CO)3, by 1.00 eV an atom; and RuO2 after O2, by 0.66 eV an atom. The model keeps such atoms on top, for another dose to remove, so a real film may be less pure, or that solid. The precursor's carbon has no sink in the model's main runs, so any that stays shuts the face, and limits the growth by assumption. A lack of deposition by the precursor alone, or a window's upper end, is therefore no sign that it's stable. In the other limit, if its carbon can also become graphite with no barrier, which may be too easy, the precursor alone first goes on depositing at 275 °C in rev-vdW-DF2. RuO2 leaves as fast as its vapour pressure in the model allows at 500 °C in RPBE. That rate is an upper bound, and the pressure can be several powers of ten off, so any etching, onset or end of growth there is unsure. At 250 °C in rev-vdW-DF2 the cycles don't settle, but swing, and their mean is given. Such swings need the model's uniform layer, and may not be real.", "r²SCAN+rVV10": 473.0, "optB88-vdW": 498.0, "RPBE": 473.0}, {"member": "Ru(dmpd)2", "note": "None up to 923 K in RPBE. With shared crowding, none. How much of it would form wasn't calculated. At 350 °C rev-vdW-DF2 favours solid C after Ru(dmpd)2, by 0.81 eV an atom; and RuO2 after O2, by 0.64 eV an atom. The model keeps such atoms on top, for another dose to remove, so a real film may be less pure, or that solid. The precursor's carbon has no sink in the model's main runs, so any that stays shuts the face, and limits the growth by assumption. A lack of deposition by the precursor alone, or a window's upper end, is therefore no sign that it's stable. In the other limit, if its carbon can also become graphite with no barrier, which may be too easy, the precursor alone first goes on depositing at 200 °C in rev-vdW-DF2. RuO2 leaves as fast as its vapour pressure in the model allows at 500 °C in RPBE. That rate is an upper bound, and the pressure can be several powers of ten off, so any etching, onset or end of growth there is unsure. Up to 400 °C the film is etched as RuO4 in only some functionals (350 to 400 °C in RPBE), so that may be their error.", "rev-vdW-DF2": 548.0, "r²SCAN+rVV10": 598.0}, {"member": "Ru(hfac)2(CO)2", "note": "None up to 923 K in rev-vdW-DF2, r²SCAN+rVV10, optB88-vdW and RPBE. The precursor's carbon has no sink in the model's main runs, so any that stays shuts the face, and limits the growth by assumption. A lack of deposition by the precursor alone, or a window's upper end, is therefore no sign that it's stable. In the other limit, if its carbon can also become graphite with no barrier, which may be too easy, the precursor alone still stops up to 650 °C in rev-vdW-DF2. Other residues, or fragments that don't reach bare C, can still shut the face, so that is no sign of stability either. RuO2 leaves as fast as its vapour pressure in the model allows at 500 °C in RPBE. That rate is an upper bound, and the pressure can be several powers of ten off, so any etching, onset or end of growth there is unsure. Up to 400 °C the film is etched as RuO4 in only some functionals (350 to 400 °C in RPBE), so that may be their error."}, {"member": "Ru(tmm)(CO)3", "note": "With shared crowding, none. At 250 °C rev-vdW-DF2 favours solid C after Ru(tmm)(CO)3, by 1.01 eV an atom; and RuO2 after O2, by 0.72 eV an atom. The model keeps such atoms on top, for another dose to remove, so a real film may be less pure, or that solid. The precursor's carbon has no sink in the model's main runs, so any that stays shuts the face, and limits the growth by assumption. A lack of deposition by the precursor alone, or a window's upper end, is therefore no sign that it's stable. In the other limit, if its carbon can also become graphite with no barrier, which may be too easy, the precursor alone first goes on depositing at 300 °C in rev-vdW-DF2. RuO2 leaves as fast as its vapour pressure in the model allows at 500 °C in RPBE. That rate is an upper bound, and the pressure can be several powers of ten off, so any etching, onset or end of growth there is unsure.", "r²SCAN+rVV10": 423.0, "RPBE": 423.0}, {"member": "Ru3(CO)12", "note": "Perhaps lower in rev-vdW-DF2 and RPBE. With shared crowding, none. How much of it would form wasn't calculated. At 75 °C rev-vdW-DF2 favours solid RuO2 after O2, by 0.86 eV an atom. The model keeps such atoms on top, for another dose to remove, so a real film may be less pure, or that solid. The precursor's carbon has no sink in the model's main runs, so any that stays shuts the face, and limits the growth by assumption. A lack of deposition by the precursor alone, or a window's upper end, is therefore no sign that it's stable. RuO2 leaves as fast as its vapour pressure in the model allows at 500 °C in RPBE. That rate is an upper bound, and the pressure can be several powers of ten off, so any etching, onset or end of growth there is unsure.", "optB88-vdW": 348.0}, {"member": "RuCl4", "note": "None up to 923 K in r²SCAN+rVV10, optB88-vdW and RPBE. The cycles already deposit from 798 K in rev-vdW-DF2 (solid RuO2), 923 K in r²SCAN+rVV10 (solid RuO2) and 798 K in optB88-vdW (solid RuO2), and only the favouring of that solid keeps this from counting. How much of it would form wasn't calculated. RuCl3 (which is assumed to be as volatile as RuI3) or RuO2 leaves as fast as its vapour pressure in the model allows at 400 to 600 °C in rev-vdW-DF2; 350 to 600 °C in r²SCAN+rVV10; 425 to 625 °C in optB88-vdW; 500 °C in RPBE. That rate is an upper bound, and the pressure can be several powers of ten off, so any etching, onset or end of growth there is unsure. Each functional takes free RuCl4 at its own lowest spin, with 0 unpaired electrons in rev-vdW-DF2, but 4 in r²SCAN+rVV10. On the face they all began from rev-vdW-DF2's spin, so one that favours another may bind it too weakly, by up to several tenths of an eV. Up to 400 °C the film is etched as RuCl3 (which is assumed to be as volatile as RuI3) in only some functionals (375 to 400 °C in RPBE), so that may be their error. Up to 400 °C the film is etched as RuO4 in only some functionals (350 °C in RPBE), so that may be their error.", "rev-vdW-DF2": 873.0}, {"member": "RuCp2", "note": "None up to 923 K in RPBE. With shared crowding, none. The cycles already deposit from 548 K in rev-vdW-DF2 (solid RuO2), 548 K in r²SCAN+rVV10 (solid RuO2) and 498 K in optB88-vdW (solid RuO2), and only the favouring of that solid keeps this from counting. How much of it would form wasn't calculated. At 375 °C rev-vdW-DF2 favours solid C after RuCp2, by 0.77 eV an atom; and RuO2 after O2, by 0.61 eV an atom. The model keeps such atoms on top, for another dose to remove, so a real film may be less pure, or that solid. The precursor's carbon has no sink in the model's main runs, so any that stays shuts the face, and limits the growth by assumption. A lack of deposition by the precursor alone, or a window's upper end, is therefore no sign that it's stable. In the other limit, if its carbon can also become graphite with no barrier, which may be too easy, the precursor alone first goes on depositing at 375 °C in rev-vdW-DF2. RuO2 leaves as fast as its vapour pressure in the model allows at 500 °C in RPBE. That rate is an upper bound, and the pressure can be several powers of ten off, so any etching, onset or end of growth there is unsure. At 225 °C in optB88-vdW the cycles don't settle, but swing, and their mean is given. Such swings need the model's uniform layer, and may not be real. Up to 400 °C the film is etched as RuO4 in only some functionals (350 to 400 °C in RPBE), so that may be their error.", "rev-vdW-DF2": 598.0, "r²SCAN+rVV10": 623.0, "optB88-vdW": 648.0}, {"member": "RuH2(PF3)4", "note": "None up to 923 K in rev-vdW-DF2 and RPBE. Perhaps lower in r²SCAN+rVV10. How much of it would form wasn't calculated. RuO2 leaves as fast as its vapour pressure in the model allows at 500 °C in RPBE. That rate is an upper bound, and the pressure can be several powers of ten off, so any etching, onset or end of growth there is unsure. Only thresholds tell the two apart, so it may still rise in step with the dose. Up to 400 °C the film is etched as RuO4 in only some functionals (350 to 400 °C in RPBE), so that may be their error.", "optB88-vdW": 423.0}, {"member": "[RuCl2(CO)3]2", "note": "None up to 923 K in r²SCAN+rVV10 and RPBE. The cycles already deposit from 898 K in r²SCAN+rVV10 (solid RuO2) and 798 K in optB88-vdW (solid RuO2), and only the favouring of that solid keeps this from counting. How much of it would form wasn't calculated. The precursor's carbon has no sink in the model's main runs, so any that stays shuts the face, and limits the growth by assumption. A lack of deposition by the precursor alone, or a window's upper end, is therefore no sign that it's stable. In the other limit, if its carbon can also become graphite with no barrier, which may be too easy, the precursor alone first goes on depositing at 300 °C in rev-vdW-DF2. RuCl3 (which is assumed to be as volatile as RuI3) or RuO2 leaves as fast as its vapour pressure in the model allows at 425 to 475 °C in rev-vdW-DF2; 375 to 550 °C in r²SCAN+rVV10; 425 to 525 °C in optB88-vdW; 500 °C in RPBE. That rate is an upper bound, and the pressure can be several powers of ten off, so any etching, onset or end of growth there is unsure. Up to 400 °C the film is etched as RuO4 in only some functionals (350 to 400 °C in RPBE), so that may be their error.", "rev-vdW-DF2": 823.0, "optB88-vdW": 823.0}]}, {"quantity": "the lowest temperature at which the precursor by itself goes on depositing its metal, or a carbide, nitride, oxide or phosphide of it, in K", "methods_and_checks": ["Our own mean-field simulations of thermal ALD on one face of the film, every 25 °C from 50 to 650 °C, with rate constants from plane-wave DFT: rev-vdW-DF2's structures and vibrations, and each functional's single points. The model has only the film's own surface and buries free carbon only where a quantity says so, so it can miss the decomposition that ends a real window. It assumes that by-products never return, so that an uphill cycle can run, that a dose of Si or B limits itself, and that just one layer of a compound film can react in a cycle, and mixes freely. It also assumes that H and a co-reactant's own species don't crowd the precursor's, though in DFT's layers they do. Many windows rest on that, so a note gives rev-vdW-DF2's value with shared crowding where it differs. Each cycle has its own list of steps, whose choice can change a carbon-bearing precursor's growth hundreds of times, and decide whether there is any. A full layer can jam, since a step's products need their whole size in it, which can give a false lack of growth. Growth can be very sensitive to those sizes: making one residue 7% smaller cut one cycle's a hundredfold, and giving fragments that differ only in H their own sizes, in place of one, moved some onsets by over 200 K, in several functionals alike. Growth counts as the film's where it's near its composition, the precursor doesn't go on depositing with its residues, and no one foreign solid stays favoured, with over one atom a nm² of its foreign elements on the face, through all the doses (in unlimited growth, the precursor's) of the last cycle, or of most of the last ones where they swing. One usually is after some dose, so a real film may be impure. Growth doesn't count as self-limited where a longer dose of the precursor, or of a co-reactant with Al or Zn, was found to raise the deposit steeply, to several layers. All four functionals put every checked deposition from a halide, a carbonyl or RuO4 too far uphill, by about half of its enthalpy's mean size, so a lack of growth, or etching, may be false even where they agree. This model missed our pass mark against published processes (70% of each outcome right, and temperatures within 50 K, better than guessing their median and 75% in order). So did an earlier version, whose cases guided its changes. It ran at its own doses, on flat faces, and is fitted to no case, but wasn't built blind to any. Growth counted, self-limited or not, at any temperature that the paper tried, unless one foreign solid stayed favoured. The figures are rev-vdW-DF2's. Its new cases are too few for a pass. Of 6 processes that grew the metal, it grew it in 3, but all of those are just old cases with one more dose. In 6 that grew an oxide or a nitride, it grew no metal, but nothing else either. For 7 precursors, its temperatures of decomposition were a mean 219 K from the published ones (42% of the absolute temperature; +162 K with its sign), or 120 K (23%; +40 K) if their carbon can become graphite, against 85 K for guessing their median. Many of the published ones are only upper bounds, and one is disputed. On the old cases, which are no test of the changes, it grew the metal in 19 of the 24 that did (RPBE in 4, and rev-vdW-DF2 in 2 if every adsorbate crowds every other), and wrongly in 3 of the 11 that didn't. It was off by 78 K (16%; +58 K) in 18 lowest reported temperatures of growth, against 47 K for guessing, and by 267 K (50%; +255 K) in 8 of decomposition, or 126 K (24%; +37 K) with graphite, against 86 K. Temperatures outside 50 to 650 °C count as those ends, and without graphite 9 of the 15 precursors didn't decompose below 650 °C. Most of the processes that grew the metal burn the ligands of Ru, Rh or Ir, and none confirms the model's growth from a chloride, or of a silicide or an aluminide. The model also missed our pass mark on published processes for Co, Cu, Ni, Pt, W and four nitrides, with no silicide or aluminide among them. They were listed beforehand, but the model was then changed after runs on closely related cycles, and a few weren't calculated. In rev-vdW-DF2 it grew the metal in 13 of 15 that did (7 if every adsorbate crowds every other, and 4 in RPBE), though two of those were only a Cu precursor's own decomposition. The count stayed at 13 until more of nitrogen's steps were added, which made it 14, but that came after these results had been seen, so the gain is no test. It grew the metal in just 2 of 12 more that had been set aside as poorer tests. It grew a conducting nitride in 2 of 10 that did, and only from 450 °C. Of 28 that gave an oxide, another nitride or nothing, it wrongly grew the conductor in 11 (4 with that crowding), and nothing in 14. With O₂ or O₃ as the only co-reactant, all 12 processes of Co, Cu, Ni and W really gave oxides, but it gave the metal in 7. It was off by a mean 122 K (23% of the absolute temperature; +89 K with its sign) in 11 lowest reported temperatures of growth, most of all on the nitrides, against 79 K for guessing their median. In 11 temperatures of decomposition, many only bounds and none on Cu or Ni, it was off by 264 K (51%; +264 K), or 135 K (26%; +84 K) with graphite, against 66 K. Those figures count as 650 °C the 2 that didn't grow below that, and the 7 that didn't decompose (1 with graphite)."], "members": [{"member": "Ru(C2H5)Cp(CO)2", "note": "No temperature can be given in rev-vdW-DF2, r²SCAN+rVV10, optB88-vdW and RPBE. The precursor's carbon has no sink in the model's main runs, so any that stays shuts the face, and limits the growth by assumption. A lack of deposition by the precursor alone, or a window's upper end, is therefore no sign that it's stable. In the other limit, if its carbon can also become graphite with no barrier, which may be too easy, the precursor alone first goes on depositing at 375 °C in rev-vdW-DF2."}, {"member": "Ru(C6H6)(chd)", "note": "No temperature can be given in RPBE. Perhaps lower in rev-vdW-DF2, r²SCAN+rVV10 and optB88-vdW. Its outcome depends on steps whose tops weren't found. The precursor's carbon has no sink in the model's main runs, so any that stays shuts the face, and limits the growth by assumption. A lack of deposition by the precursor alone, or a window's upper end, is therefore no sign that it's stable. In the other limit, if its carbon can also become graphite with no barrier, which may be too easy, the precursor alone first goes on depositing at 50 °C in rev-vdW-DF2."}, {"member": "Ru(C6H6)(tmm)", "note": "No temperature can be given in rev-vdW-DF2, r²SCAN+rVV10, optB88-vdW and RPBE. The precursor's carbon has no sink in the model's main runs, so any that stays shuts the face, and limits the growth by assumption. A lack of deposition by the precursor alone, or a window's upper end, is therefore no sign that it's stable. In the other limit, if its carbon can also become graphite with no barrier, which may be too easy, the precursor alone first goes on depositing at 275 °C in rev-vdW-DF2."}, {"member": "Ru(CH2CHCH2)2(cod)", "note": "No temperature can be given in rev-vdW-DF2, r²SCAN+rVV10, optB88-vdW and RPBE. The precursor's carbon has no sink in the model's main runs, so any that stays shuts the face, and limits the growth by assumption. A lack of deposition by the precursor alone, or a window's upper end, is therefore no sign that it's stable. In the other limit, if its carbon can also become graphite with no barrier, which may be too easy, the precursor alone first goes on depositing at 350 °C in rev-vdW-DF2."}, {"member": "Ru(CH2CHCHCH2)(CO)3", "note": "No temperature can be given in r²SCAN+rVV10 and RPBE. With shared crowding, 873 K. As the precursor lands, a ligand already lets go of much of its hold on the metal, so its binding includes that, and its first barriers aren't those of the whole molecule. Whether a search finds such a form is partly chance, and can make similar precursors' binding differ by over 2 eV. The precursor's carbon has no sink in the model's main runs, so any that stays shuts the face, and limits the growth by assumption. A lack of deposition by the precursor alone, or a window's upper end, is therefore no sign that it's stable. In the other limit, if its carbon can also become graphite with no barrier, which may be too easy, the precursor alone first goes on depositing at 250 °C in rev-vdW-DF2.", "rev-vdW-DF2": 898.0, "optB88-vdW": 848.0}, {"member": "Ru(CH2CHCHCH2)(PhEt)", "note": "No temperature can be given in rev-vdW-DF2, r²SCAN+rVV10, optB88-vdW and RPBE. As the precursor lands, a ligand already lets go of much of its hold on the metal, so its binding includes that, and its first barriers aren't those of the whole molecule. Whether a search finds such a form is partly chance, and can make similar precursors' binding differ by over 2 eV. The precursor's carbon has no sink in the model's main runs, so any that stays shuts the face, and limits the growth by assumption. A lack of deposition by the precursor alone, or a window's upper end, is therefore no sign that it's stable. In the other limit, if its carbon can also become graphite with no barrier, which may be too easy, the precursor alone first goes on depositing at 200 °C in rev-vdW-DF2."}, {"member": "Ru(CH3)Cp(CO)2", "note": "No temperature can be given in rev-vdW-DF2, r²SCAN+rVV10, optB88-vdW and RPBE. The precursor's carbon has no sink in the model's main runs, so any that stays shuts the face, and limits the growth by assumption. A lack of deposition by the precursor alone, or a window's upper end, is therefore no sign that it's stable. In the other limit, if its carbon can also become graphite with no barrier, which may be too easy, the precursor alone first goes on depositing at 400 °C in rev-vdW-DF2."}, {"member": "Ru(CO)5", "note": "Perhaps lower in optB88-vdW and RPBE. The precursor's carbon has no sink in the model's main runs, so any that stays shuts the face, and limits the growth by assumption. A lack of deposition by the precursor alone, or a window's upper end, is therefore no sign that it's stable. In the other limit, if its carbon can also become graphite with no barrier, which may be too easy, the precursor alone first goes on depositing at 75 °C in rev-vdW-DF2.", "rev-vdW-DF2": 348.0, "r²SCAN+rVV10": 398.0}, {"member": "Ru(EtCp)(dmpd)", "note": "No temperature can be given in rev-vdW-DF2, r²SCAN+rVV10, optB88-vdW and RPBE. The precursor's carbon has no sink in the model's main runs, so any that stays shuts the face, and limits the growth by assumption. A lack of deposition by the precursor alone, or a window's upper end, is therefore no sign that it's stable. In the other limit, if its carbon can also become graphite with no barrier, which may be too easy, the precursor alone first goes on depositing at 250 °C in rev-vdW-DF2."}, {"member": "Ru(EtCp)2", "note": "No temperature can be given in rev-vdW-DF2, r²SCAN+rVV10, optB88-vdW and RPBE. The precursor's carbon has no sink in the model's main runs, so any that stays shuts the face, and limits the growth by assumption. A lack of deposition by the precursor alone, or a window's upper end, is therefore no sign that it's stable. In the other limit, if its carbon can also become graphite with no barrier, which may be too easy, the precursor alone first goes on depositing at 250 °C in rev-vdW-DF2."}, {"member": "Ru(Me-amd)2(CO)2", "note": "No temperature can be given in rev-vdW-DF2, r²SCAN+rVV10, optB88-vdW and RPBE. As the precursor lands, a ligand already lets go of much of its hold on the metal, so its binding includes that, and its first barriers aren't those of the whole molecule. Whether a search finds such a form is partly chance, and can make similar precursors' binding differ by over 2 eV. The precursor's carbon has no sink in the model's main runs, so any that stays shuts the face, and limits the growth by assumption. A lack of deposition by the precursor alone, or a window's upper end, is therefore no sign that it's stable."}, {"member": "Ru(MeCp)2", "note": "No temperature can be given in rev-vdW-DF2, r²SCAN+rVV10, optB88-vdW and RPBE. The precursor's carbon has no sink in the model's main runs, so any that stays shuts the face, and limits the growth by assumption. A lack of deposition by the precursor alone, or a window's upper end, is therefore no sign that it's stable. In the other limit, if its carbon can also become graphite with no barrier, which may be too easy, the precursor alone first goes on depositing at 375 °C in rev-vdW-DF2."}, {"member": "Ru(PF3)5", "note": "None up to 923 K in rev-vdW-DF2 and RPBE.", "r²SCAN+rVV10": 748.0, "optB88-vdW": 648.0}, {"member": "Ru(PhEt)(chd)", "note": "No temperature can be given in rev-vdW-DF2, r²SCAN+rVV10 and RPBE. The precursor's carbon has no sink in the model's main runs, so any that stays shuts the face, and limits the growth by assumption. A lack of deposition by the precursor alone, or a window's upper end, is therefore no sign that it's stable. In the other limit, if its carbon can also become graphite with no barrier, which may be too easy, the precursor alone first goes on depositing at 225 °C in rev-vdW-DF2.", "optB88-vdW": 773.0}, {"member": "Ru(acac)2(CO)2", "note": "No temperature can be given in rev-vdW-DF2, r²SCAN+rVV10, optB88-vdW and RPBE. The precursor's carbon has no sink in the model's main runs, so any that stays shuts the face, and limits the growth by assumption. A lack of deposition by the precursor alone, or a window's upper end, is therefore no sign that it's stable."}, {"member": "Ru(acac)3", "note": "No temperature can be given in rev-vdW-DF2, r²SCAN+rVV10, optB88-vdW and RPBE. The precursor's carbon has no sink in the model's main runs, so any that stays shuts the face, and limits the growth by assumption. A lack of deposition by the precursor alone, or a window's upper end, is therefore no sign that it's stable."}, {"member": "Ru(chd)(CO)3", "note": "The precursor's carbon has no sink in the model's main runs, so any that stays shuts the face, and limits the growth by assumption. A lack of deposition by the precursor alone, or a window's upper end, is therefore no sign that it's stable.", "optB88-vdW": 348.0}, {"member": "Ru(cod)(CO)3", "note": "No temperature can be given in rev-vdW-DF2, r²SCAN+rVV10 and RPBE. The precursor's carbon has no sink in the model's main runs, so any that stays shuts the face, and limits the growth by assumption. A lack of deposition by the precursor alone, or a window's upper end, is therefore no sign that it's stable. In the other limit, if its carbon can also become graphite with no barrier, which may be too easy, the precursor alone first goes on depositing at 325 °C in rev-vdW-DF2.", "optB88-vdW": 923.0}, {"member": "Ru(cymene)(chd)", "note": "No temperature can be given in rev-vdW-DF2, r²SCAN+rVV10, optB88-vdW and RPBE. The precursor's carbon has no sink in the model's main runs, so any that stays shuts the face, and limits the growth by assumption. A lack of deposition by the precursor alone, or a window's upper end, is therefore no sign that it's stable. In the other limit, if its carbon can also become graphite with no barrier, which may be too easy, the precursor alone first goes on depositing at 250 °C in rev-vdW-DF2."}, {"member": "Ru(cymene)(tmm)", "note": "No temperature can be given in rev-vdW-DF2, r²SCAN+rVV10, optB88-vdW and RPBE. The precursor's carbon has no sink in the model's main runs, so any that stays shuts the face, and limits the growth by assumption. A lack of deposition by the precursor alone, or a window's upper end, is therefore no sign that it's stable. In the other limit, if its carbon can also become graphite with no barrier, which may be too easy, the precursor alone first goes on depositing at 250 °C in rev-vdW-DF2."}, {"member": "Ru(dmbd)(CO)3", "note": "No temperature can be given in RPBE. With shared crowding, 673 K. The precursor's carbon has no sink in the model's main runs, so any that stays shuts the face, and limits the growth by assumption. A lack of deposition by the precursor alone, or a window's upper end, is therefore no sign that it's stable. In the other limit, if its carbon can also become graphite with no barrier, which may be too easy, the precursor alone first goes on depositing at 275 °C in rev-vdW-DF2.", "rev-vdW-DF2": 698.0, "r²SCAN+rVV10": 723.0, "optB88-vdW": 673.0}, {"member": "Ru(dmpd)2", "note": "No temperature can be given in rev-vdW-DF2, r²SCAN+rVV10, optB88-vdW and RPBE. The precursor's carbon has no sink in the model's main runs, so any that stays shuts the face, and limits the growth by assumption. A lack of deposition by the precursor alone, or a window's upper end, is therefore no sign that it's stable. In the other limit, if its carbon can also become graphite with no barrier, which may be too easy, the precursor alone first goes on depositing at 200 °C in rev-vdW-DF2."}, {"member": "Ru(hfac)2(CO)2", "note": "No temperature can be given in rev-vdW-DF2, r²SCAN+rVV10, optB88-vdW and RPBE. The precursor's carbon has no sink in the model's main runs, so any that stays shuts the face, and limits the growth by assumption. A lack of deposition by the precursor alone, or a window's upper end, is therefore no sign that it's stable. In the other limit, if its carbon can also become graphite with no barrier, which may be too easy, the precursor alone still stops up to 650 °C in rev-vdW-DF2. Other residues, or fragments that don't reach bare C, can still shut the face, so that is no sign of stability either."}, {"member": "Ru(tmm)(CO)3", "note": "No temperature can be given in RPBE. With shared crowding, 598 K. The precursor's carbon has no sink in the model's main runs, so any that stays shuts the face, and limits the growth by assumption. A lack of deposition by the precursor alone, or a window's upper end, is therefore no sign that it's stable. In the other limit, if its carbon can also become graphite with no barrier, which may be too easy, the precursor alone first goes on depositing at 300 °C in rev-vdW-DF2.", "rev-vdW-DF2": 623.0, "r²SCAN+rVV10": 648.0, "optB88-vdW": 598.0}, {"member": "Ru3(CO)12", "note": "Perhaps lower in RPBE. The precursor's carbon has no sink in the model's main runs, so any that stays shuts the face, and limits the growth by assumption. A lack of deposition by the precursor alone, or a window's upper end, is therefore no sign that it's stable.", "r²SCAN+rVV10": 398.0, "optB88-vdW": 348.0}, {"member": "RuCl4", "note": "RuCl3 (which is assumed to be as volatile as RuI3) leaves as fast as its vapour pressure in the model allows at 400 to 575 °C in rev-vdW-DF2; 350 to 600 °C in r²SCAN+rVV10; 425 to 625 °C in optB88-vdW. That rate is an upper bound, and the pressure can be several powers of ten off, so any etching, onset or end of growth there is unsure. Each functional takes free RuCl4 at its own lowest spin, with 0 unpaired electrons in rev-vdW-DF2, but 4 in r²SCAN+rVV10. On the face they all began from rev-vdW-DF2's spin, so one that favours another may bind it too weakly, by up to several tenths of an eV.", "rev-vdW-DF2": 498.0, "optB88-vdW": 498.0, "RPBE": 698.0}, {"member": "RuCp2", "note": "No temperature can be given in rev-vdW-DF2, r²SCAN+rVV10, optB88-vdW and RPBE. The precursor's carbon has no sink in the model's main runs, so any that stays shuts the face, and limits the growth by assumption. A lack of deposition by the precursor alone, or a window's upper end, is therefore no sign that it's stable. In the other limit, if its carbon can also become graphite with no barrier, which may be too easy, the precursor alone first goes on depositing at 375 °C in rev-vdW-DF2."}, {"member": "RuH2(PF3)4", "note": "None up to 923 K in RPBE. Perhaps lower in rev-vdW-DF2, r²SCAN+rVV10 and optB88-vdW."}, {"member": "[RuCl2(CO)3]2", "note": "The precursor's carbon has no sink in the model's main runs, so any that stays shuts the face, and limits the growth by assumption. A lack of deposition by the precursor alone, or a window's upper end, is therefore no sign that it's stable. In the other limit, if its carbon can also become graphite with no barrier, which may be too easy, the precursor alone first goes on depositing at 300 °C in rev-vdW-DF2. RuCl3 (which is assumed to be as volatile as RuI3) leaves as fast as its vapour pressure in the model allows at 425 to 475 °C in rev-vdW-DF2; 375 to 550 °C in r²SCAN+rVV10; 425 to 525 °C in optB88-vdW. That rate is an upper bound, and the pressure can be several powers of ten off, so any etching, onset or end of growth there is unsure.", "r²SCAN+rVV10": 623.0, "optB88-vdW": 598.0, "RPBE": 623.0}]}, {"quantity": "the lowest temperature at which one dose of the precursor by itself leaves a C atom a nm² in broken ligands, in K", "methods_and_checks": ["Our own mean-field simulations of thermal ALD on one face of the film, every 25 °C from 50 to 650 °C, with rate constants from plane-wave DFT: rev-vdW-DF2's structures and vibrations, and each functional's single points. The model has only the film's own surface and buries free carbon only where a quantity says so, so it can miss the decomposition that ends a real window. It assumes that by-products never return, so that an uphill cycle can run, that a dose of Si or B limits itself, and that just one layer of a compound film can react in a cycle, and mixes freely. It also assumes that H and a co-reactant's own species don't crowd the precursor's, though in DFT's layers they do. Many windows rest on that, so a note gives rev-vdW-DF2's value with shared crowding where it differs. Each cycle has its own list of steps, whose choice can change a carbon-bearing precursor's growth hundreds of times, and decide whether there is any. A full layer can jam, since a step's products need their whole size in it, which can give a false lack of growth. Growth can be very sensitive to those sizes: making one residue 7% smaller cut one cycle's a hundredfold, and giving fragments that differ only in H their own sizes, in place of one, moved some onsets by over 200 K, in several functionals alike. Growth counts as the film's where it's near its composition, the precursor doesn't go on depositing with its residues, and no one foreign solid stays favoured, with over one atom a nm² of its foreign elements on the face, through all the doses (in unlimited growth, the precursor's) of the last cycle, or of most of the last ones where they swing. One usually is after some dose, so a real film may be impure. Growth doesn't count as self-limited where a longer dose of the precursor, or of a co-reactant with Al or Zn, was found to raise the deposit steeply, to several layers. All four functionals put every checked deposition from a halide, a carbonyl or RuO4 too far uphill, by about half of its enthalpy's mean size, so a lack of growth, or etching, may be false even where they agree. This model missed our pass mark against published processes (70% of each outcome right, and temperatures within 50 K, better than guessing their median and 75% in order). So did an earlier version, whose cases guided its changes. It ran at its own doses, on flat faces, and is fitted to no case, but wasn't built blind to any. Growth counted, self-limited or not, at any temperature that the paper tried, unless one foreign solid stayed favoured. The figures are rev-vdW-DF2's. Its new cases are too few for a pass. Of 6 processes that grew the metal, it grew it in 3, but all of those are just old cases with one more dose. In 6 that grew an oxide or a nitride, it grew no metal, but nothing else either. For 7 precursors, its temperatures of decomposition were a mean 219 K from the published ones (42% of the absolute temperature; +162 K with its sign), or 120 K (23%; +40 K) if their carbon can become graphite, against 85 K for guessing their median. Many of the published ones are only upper bounds, and one is disputed. On the old cases, which are no test of the changes, it grew the metal in 19 of the 24 that did (RPBE in 4, and rev-vdW-DF2 in 2 if every adsorbate crowds every other), and wrongly in 3 of the 11 that didn't. It was off by 78 K (16%; +58 K) in 18 lowest reported temperatures of growth, against 47 K for guessing, and by 267 K (50%; +255 K) in 8 of decomposition, or 126 K (24%; +37 K) with graphite, against 86 K. Temperatures outside 50 to 650 °C count as those ends, and without graphite 9 of the 15 precursors didn't decompose below 650 °C. Most of the processes that grew the metal burn the ligands of Ru, Rh or Ir, and none confirms the model's growth from a chloride, or of a silicide or an aluminide. The model also missed our pass mark on published processes for Co, Cu, Ni, Pt, W and four nitrides, with no silicide or aluminide among them. They were listed beforehand, but the model was then changed after runs on closely related cycles, and a few weren't calculated. In rev-vdW-DF2 it grew the metal in 13 of 15 that did (7 if every adsorbate crowds every other, and 4 in RPBE), though two of those were only a Cu precursor's own decomposition. The count stayed at 13 until more of nitrogen's steps were added, which made it 14, but that came after these results had been seen, so the gain is no test. It grew the metal in just 2 of 12 more that had been set aside as poorer tests. It grew a conducting nitride in 2 of 10 that did, and only from 450 °C. Of 28 that gave an oxide, another nitride or nothing, it wrongly grew the conductor in 11 (4 with that crowding), and nothing in 14. With O₂ or O₃ as the only co-reactant, all 12 processes of Co, Cu, Ni and W really gave oxides, but it gave the metal in 7. It was off by a mean 122 K (23% of the absolute temperature; +89 K with its sign) in 11 lowest reported temperatures of growth, most of all on the nitrides, against 79 K for guessing their median. In 11 temperatures of decomposition, many only bounds and none on Cu or Ni, it was off by 264 K (51%; +264 K), or 135 K (26%; +84 K) with graphite, against 66 K. Those figures count as 650 °C the 2 that didn't grow below that, and the 7 that didn't decompose (1 with graphite)."], "members": [{"member": "Ru(C2H5)Cp(CO)2", "note": "Perhaps lower in rev-vdW-DF2, r²SCAN+rVV10, optB88-vdW and RPBE. The precursor's carbon has no sink in the model's main runs, so any that stays shuts the face, and limits the growth by assumption. A lack of deposition by the precursor alone, or a window's upper end, is therefore no sign that it's stable. In the other limit, if its carbon can also become graphite with no barrier, which may be too easy, the precursor alone first goes on depositing at 375 °C in rev-vdW-DF2."}, {"member": "Ru(C6H6)(chd)", "note": "None up to 923 K in RPBE. Perhaps lower in rev-vdW-DF2, r²SCAN+rVV10 and optB88-vdW. Its outcome depends on steps whose tops weren't found. The precursor's carbon has no sink in the model's main runs, so any that stays shuts the face, and limits the growth by assumption. A lack of deposition by the precursor alone, or a window's upper end, is therefore no sign that it's stable. In the other limit, if its carbon can also become graphite with no barrier, which may be too easy, the precursor alone first goes on depositing at 50 °C in rev-vdW-DF2."}, {"member": "Ru(C6H6)(tmm)", "note": "None up to 923 K in RPBE. Perhaps lower in rev-vdW-DF2, r²SCAN+rVV10 and optB88-vdW. The precursor's carbon has no sink in the model's main runs, so any that stays shuts the face, and limits the growth by assumption. A lack of deposition by the precursor alone, or a window's upper end, is therefore no sign that it's stable. In the other limit, if its carbon can also become graphite with no barrier, which may be too easy, the precursor alone first goes on depositing at 275 °C in rev-vdW-DF2."}, {"member": "Ru(CH2CHCH2)2(cod)", "note": "None up to 923 K in RPBE. Perhaps lower in rev-vdW-DF2, r²SCAN+rVV10 and optB88-vdW. The precursor's carbon has no sink in the model's main runs, so any that stays shuts the face, and limits the growth by assumption. A lack of deposition by the precursor alone, or a window's upper end, is therefore no sign that it's stable. In the other limit, if its carbon can also become graphite with no barrier, which may be too easy, the precursor alone first goes on depositing at 350 °C in rev-vdW-DF2."}, {"member": "Ru(CH2CHCHCH2)(CO)3", "note": "Perhaps lower in rev-vdW-DF2, r²SCAN+rVV10, optB88-vdW and RPBE. As the precursor lands, a ligand already lets go of much of its hold on the metal, so its binding includes that, and its first barriers aren't those of the whole molecule. Whether a search finds such a form is partly chance, and can make similar precursors' binding differ by over 2 eV. The precursor's carbon has no sink in the model's main runs, so any that stays shuts the face, and limits the growth by assumption. A lack of deposition by the precursor alone, or a window's upper end, is therefore no sign that it's stable. In the other limit, if its carbon can also become graphite with no barrier, which may be too easy, the precursor alone first goes on depositing at 250 °C in rev-vdW-DF2."}, {"member": "Ru(CH2CHCHCH2)(PhEt)", "note": "Perhaps lower in rev-vdW-DF2, r²SCAN+rVV10, optB88-vdW and RPBE. As the precursor lands, a ligand already lets go of much of its hold on the metal, so its binding includes that, and its first barriers aren't those of the whole molecule. Whether a search finds such a form is partly chance, and can make similar precursors' binding differ by over 2 eV. The precursor's carbon has no sink in the model's main runs, so any that stays shuts the face, and limits the growth by assumption. A lack of deposition by the precursor alone, or a window's upper end, is therefore no sign that it's stable. In the other limit, if its carbon can also become graphite with no barrier, which may be too easy, the precursor alone first goes on depositing at 200 °C in rev-vdW-DF2."}, {"member": "Ru(CH3)Cp(CO)2", "note": "Perhaps lower in rev-vdW-DF2, r²SCAN+rVV10, optB88-vdW and RPBE. The precursor's carbon has no sink in the model's main runs, so any that stays shuts the face, and limits the growth by assumption. A lack of deposition by the precursor alone, or a window's upper end, is therefore no sign that it's stable. In the other limit, if its carbon can also become graphite with no barrier, which may be too easy, the precursor alone first goes on depositing at 400 °C in rev-vdW-DF2."}, {"member": "Ru(CO)5", "note": "None up to 923 K in RPBE. The precursor's carbon has no sink in the model's main runs, so any that stays shuts the face, and limits the growth by assumption. A lack of deposition by the precursor alone, or a window's upper end, is therefore no sign that it's stable. In the other limit, if its carbon can also become graphite with no barrier, which may be too easy, the precursor alone first goes on depositing at 75 °C in rev-vdW-DF2.", "rev-vdW-DF2": 848.0, "r²SCAN+rVV10": 898.0, "optB88-vdW": 848.0}, {"member": "Ru(EtCp)(dmpd)", "note": "None up to 923 K in RPBE. Perhaps lower in rev-vdW-DF2, r²SCAN+rVV10 and optB88-vdW. The precursor's carbon has no sink in the model's main runs, so any that stays shuts the face, and limits the growth by assumption. A lack of deposition by the precursor alone, or a window's upper end, is therefore no sign that it's stable. In the other limit, if its carbon can also become graphite with no barrier, which may be too easy, the precursor alone first goes on depositing at 250 °C in rev-vdW-DF2."}, {"member": "Ru(EtCp)2", "note": "None up to 923 K in RPBE. Perhaps lower in rev-vdW-DF2, r²SCAN+rVV10 and optB88-vdW. The precursor's carbon has no sink in the model's main runs, so any that stays shuts the face, and limits the growth by assumption. A lack of deposition by the precursor alone, or a window's upper end, is therefore no sign that it's stable. In the other limit, if its carbon can also become graphite with no barrier, which may be too easy, the precursor alone first goes on depositing at 250 °C in rev-vdW-DF2."}, {"member": "Ru(Me-amd)2(CO)2", "note": "Perhaps lower in rev-vdW-DF2, r²SCAN+rVV10, optB88-vdW and RPBE. As the precursor lands, a ligand already lets go of much of its hold on the metal, so its binding includes that, and its first barriers aren't those of the whole molecule. Whether a search finds such a form is partly chance, and can make similar precursors' binding differ by over 2 eV. The precursor's carbon has no sink in the model's main runs, so any that stays shuts the face, and limits the growth by assumption. A lack of deposition by the precursor alone, or a window's upper end, is therefore no sign that it's stable."}, {"member": "Ru(MeCp)2", "note": "None up to 923 K in RPBE. Perhaps lower in rev-vdW-DF2, r²SCAN+rVV10 and optB88-vdW. The precursor's carbon has no sink in the model's main runs, so any that stays shuts the face, and limits the growth by assumption. A lack of deposition by the precursor alone, or a window's upper end, is therefore no sign that it's stable. In the other limit, if its carbon can also become graphite with no barrier, which may be too easy, the precursor alone first goes on depositing at 375 °C in rev-vdW-DF2."}, {"member": "Ru(PhEt)(chd)", "note": "None up to 923 K in RPBE. Perhaps lower in rev-vdW-DF2, r²SCAN+rVV10 and optB88-vdW. The precursor's carbon has no sink in the model's main runs, so any that stays shuts the face, and limits the growth by assumption. A lack of deposition by the precursor alone, or a window's upper end, is therefore no sign that it's stable. In the other limit, if its carbon can also become graphite with no barrier, which may be too easy, the precursor alone first goes on depositing at 225 °C in rev-vdW-DF2."}, {"member": "Ru(acac)2(CO)2", "note": "None up to 923 K in RPBE. Perhaps lower in rev-vdW-DF2, r²SCAN+rVV10 and optB88-vdW. The precursor's carbon has no sink in the model's main runs, so any that stays shuts the face, and limits the growth by assumption. A lack of deposition by the precursor alone, or a window's upper end, is therefore no sign that it's stable."}, {"member": "Ru(acac)3", "note": "None up to 923 K in RPBE. Perhaps lower in rev-vdW-DF2, r²SCAN+rVV10 and optB88-vdW. The precursor's carbon has no sink in the model's main runs, so any that stays shuts the face, and limits the growth by assumption. A lack of deposition by the precursor alone, or a window's upper end, is therefore no sign that it's stable."}, {"member": "Ru(chd)(CO)3", "note": "With shared crowding, 623 K. The precursor's carbon has no sink in the model's main runs, so any that stays shuts the face, and limits the growth by assumption. A lack of deposition by the precursor alone, or a window's upper end, is therefore no sign that it's stable.", "rev-vdW-DF2": 598.0, "r²SCAN+rVV10": 623.0}, {"member": "Ru(cod)(CO)3", "note": "Perhaps lower in rev-vdW-DF2, r²SCAN+rVV10, optB88-vdW and RPBE. The precursor's carbon has no sink in the model's main runs, so any that stays shuts the face, and limits the growth by assumption. A lack of deposition by the precursor alone, or a window's upper end, is therefore no sign that it's stable. In the other limit, if its carbon can also become graphite with no barrier, which may be too easy, the precursor alone first goes on depositing at 325 °C in rev-vdW-DF2."}, {"member": "Ru(cymene)(chd)", "note": "None up to 923 K in RPBE. Perhaps lower in rev-vdW-DF2, r²SCAN+rVV10 and optB88-vdW. The precursor's carbon has no sink in the model's main runs, so any that stays shuts the face, and limits the growth by assumption. A lack of deposition by the precursor alone, or a window's upper end, is therefore no sign that it's stable. In the other limit, if its carbon can also become graphite with no barrier, which may be too easy, the precursor alone first goes on depositing at 250 °C in rev-vdW-DF2."}, {"member": "Ru(cymene)(tmm)", "note": "None up to 923 K in RPBE. Perhaps lower in rev-vdW-DF2, r²SCAN+rVV10 and optB88-vdW. The precursor's carbon has no sink in the model's main runs, so any that stays shuts the face, and limits the growth by assumption. A lack of deposition by the precursor alone, or a window's upper end, is therefore no sign that it's stable. In the other limit, if its carbon can also become graphite with no barrier, which may be too easy, the precursor alone first goes on depositing at 250 °C in rev-vdW-DF2."}, {"member": "Ru(dmbd)(CO)3", "note": "Perhaps lower in rev-vdW-DF2, r²SCAN+rVV10, optB88-vdW and RPBE. The precursor's carbon has no sink in the model's main runs, so any that stays shuts the face, and limits the growth by assumption. A lack of deposition by the precursor alone, or a window's upper end, is therefore no sign that it's stable. In the other limit, if its carbon can also become graphite with no barrier, which may be too easy, the precursor alone first goes on depositing at 275 °C in rev-vdW-DF2."}, {"member": "Ru(dmpd)2", "note": "None up to 923 K in RPBE. Perhaps lower in rev-vdW-DF2, r²SCAN+rVV10 and optB88-vdW. The precursor's carbon has no sink in the model's main runs, so any that stays shuts the face, and limits the growth by assumption. A lack of deposition by the precursor alone, or a window's upper end, is therefore no sign that it's stable. In the other limit, if its carbon can also become graphite with no barrier, which may be too easy, the precursor alone first goes on depositing at 200 °C in rev-vdW-DF2."}, {"member": "Ru(hfac)2(CO)2", "note": "None up to 923 K in RPBE. Perhaps lower in optB88-vdW. The precursor's carbon has no sink in the model's main runs, so any that stays shuts the face, and limits the growth by assumption. A lack of deposition by the precursor alone, or a window's upper end, is therefore no sign that it's stable. In the other limit, if its carbon can also become graphite with no barrier, which may be too easy, the precursor alone still stops up to 650 °C in rev-vdW-DF2. Other residues, or fragments that don't reach bare C, can still shut the face, so that is no sign of stability either.", "rev-vdW-DF2": 348.0}, {"member": "Ru(tmm)(CO)3", "note": "Perhaps lower in rev-vdW-DF2, r²SCAN+rVV10, optB88-vdW and RPBE. The precursor's carbon has no sink in the model's main runs, so any that stays shuts the face, and limits the growth by assumption. A lack of deposition by the precursor alone, or a window's upper end, is therefore no sign that it's stable. In the other limit, if its carbon can also become graphite with no barrier, which may be too easy, the precursor alone first goes on depositing at 300 °C in rev-vdW-DF2."}, {"member": "Ru3(CO)12", "note": "None up to 923 K in RPBE. The precursor's carbon has no sink in the model's main runs, so any that stays shuts the face, and limits the growth by assumption. A lack of deposition by the precursor alone, or a window's upper end, is therefore no sign that it's stable.", "rev-vdW-DF2": 848.0, "r²SCAN+rVV10": 898.0, "optB88-vdW": 848.0}, {"member": "RuCp2", "note": "None up to 923 K in RPBE. Perhaps lower in rev-vdW-DF2, r²SCAN+rVV10 and optB88-vdW. The precursor's carbon has no sink in the model's main runs, so any that stays shuts the face, and limits the growth by assumption. A lack of deposition by the precursor alone, or a window's upper end, is therefore no sign that it's stable. In the other limit, if its carbon can also become graphite with no barrier, which may be too easy, the precursor alone first goes on depositing at 375 °C in rev-vdW-DF2."}, {"member": "[RuCl2(CO)3]2", "note": "None up to 923 K in rev-vdW-DF2, r²SCAN+rVV10, optB88-vdW and RPBE. The precursor's carbon has no sink in the model's main runs, so any that stays shuts the face, and limits the growth by assumption. A lack of deposition by the precursor alone, or a window's upper end, is therefore no sign that it's stable. In the other limit, if its carbon can also become graphite with no barrier, which may be too easy, the precursor alone first goes on depositing at 300 °C in rev-vdW-DF2. RuCl3 (which is assumed to be as volatile as RuI3) leaves as fast as its vapour pressure in the model allows at 425 to 475 °C in rev-vdW-DF2; 375 to 550 °C in r²SCAN+rVV10; 425 to 525 °C in optB88-vdW. That rate is an upper bound, and the pressure can be several powers of ten off, so any etching, onset or end of growth there is unsure."}]}, {"quantity": "the lowest temperature at which the precursor by itself goes on depositing if its carbon can also become graphite with no barrier, in K", "methods_and_checks": ["Our own mean-field simulations of thermal ALD on one face of the film, every 25 °C from 50 to 650 °C, with rate constants from plane-wave DFT: rev-vdW-DF2's structures and vibrations, and each functional's single points. The model has only the film's own surface and buries free carbon only where a quantity says so, so it can miss the decomposition that ends a real window. It assumes that by-products never return, so that an uphill cycle can run, that a dose of Si or B limits itself, and that just one layer of a compound film can react in a cycle, and mixes freely. It also assumes that H and a co-reactant's own species don't crowd the precursor's, though in DFT's layers they do. Many windows rest on that, so a note gives rev-vdW-DF2's value with shared crowding where it differs. Each cycle has its own list of steps, whose choice can change a carbon-bearing precursor's growth hundreds of times, and decide whether there is any. A full layer can jam, since a step's products need their whole size in it, which can give a false lack of growth. Growth can be very sensitive to those sizes: making one residue 7% smaller cut one cycle's a hundredfold, and giving fragments that differ only in H their own sizes, in place of one, moved some onsets by over 200 K, in several functionals alike. Growth counts as the film's where it's near its composition, the precursor doesn't go on depositing with its residues, and no one foreign solid stays favoured, with over one atom a nm² of its foreign elements on the face, through all the doses (in unlimited growth, the precursor's) of the last cycle, or of most of the last ones where they swing. One usually is after some dose, so a real film may be impure. Growth doesn't count as self-limited where a longer dose of the precursor, or of a co-reactant with Al or Zn, was found to raise the deposit steeply, to several layers. All four functionals put every checked deposition from a halide, a carbonyl or RuO4 too far uphill, by about half of its enthalpy's mean size, so a lack of growth, or etching, may be false even where they agree. This model missed our pass mark against published processes (70% of each outcome right, and temperatures within 50 K, better than guessing their median and 75% in order). So did an earlier version, whose cases guided its changes. It ran at its own doses, on flat faces, and is fitted to no case, but wasn't built blind to any. Growth counted, self-limited or not, at any temperature that the paper tried, unless one foreign solid stayed favoured. The figures are rev-vdW-DF2's. Its new cases are too few for a pass. Of 6 processes that grew the metal, it grew it in 3, but all of those are just old cases with one more dose. In 6 that grew an oxide or a nitride, it grew no metal, but nothing else either. For 7 precursors, its temperatures of decomposition were a mean 219 K from the published ones (42% of the absolute temperature; +162 K with its sign), or 120 K (23%; +40 K) if their carbon can become graphite, against 85 K for guessing their median. Many of the published ones are only upper bounds, and one is disputed. On the old cases, which are no test of the changes, it grew the metal in 19 of the 24 that did (RPBE in 4, and rev-vdW-DF2 in 2 if every adsorbate crowds every other), and wrongly in 3 of the 11 that didn't. It was off by 78 K (16%; +58 K) in 18 lowest reported temperatures of growth, against 47 K for guessing, and by 267 K (50%; +255 K) in 8 of decomposition, or 126 K (24%; +37 K) with graphite, against 86 K. Temperatures outside 50 to 650 °C count as those ends, and without graphite 9 of the 15 precursors didn't decompose below 650 °C. Most of the processes that grew the metal burn the ligands of Ru, Rh or Ir, and none confirms the model's growth from a chloride, or of a silicide or an aluminide. The model also missed our pass mark on published processes for Co, Cu, Ni, Pt, W and four nitrides, with no silicide or aluminide among them. They were listed beforehand, but the model was then changed after runs on closely related cycles, and a few weren't calculated. In rev-vdW-DF2 it grew the metal in 13 of 15 that did (7 if every adsorbate crowds every other, and 4 in RPBE), though two of those were only a Cu precursor's own decomposition. The count stayed at 13 until more of nitrogen's steps were added, which made it 14, but that came after these results had been seen, so the gain is no test. It grew the metal in just 2 of 12 more that had been set aside as poorer tests. It grew a conducting nitride in 2 of 10 that did, and only from 450 °C. Of 28 that gave an oxide, another nitride or nothing, it wrongly grew the conductor in 11 (4 with that crowding), and nothing in 14. With O₂ or O₃ as the only co-reactant, all 12 processes of Co, Cu, Ni and W really gave oxides, but it gave the metal in 7. It was off by a mean 122 K (23% of the absolute temperature; +89 K with its sign) in 11 lowest reported temperatures of growth, most of all on the nitrides, against 79 K for guessing their median. In 11 temperatures of decomposition, many only bounds and none on Cu or Ni, it was off by 264 K (51%; +264 K), or 135 K (26%; +84 K) with graphite, against 66 K. Those figures count as 650 °C the 2 that didn't grow below that, and the 7 that didn't decompose (1 with graphite)."], "members": [{"member": "Ru(C2H5)Cp(CO)2", "note": "With shared crowding, 623 K. The precursor's carbon has no sink in the model's main runs, so any that stays shuts the face, and limits the growth by assumption. A lack of deposition by the precursor alone, or a window's upper end, is therefore no sign that it's stable. In the other limit, if its carbon can also become graphite with no barrier, which may be too easy, the precursor alone first goes on depositing at 375 °C in rev-vdW-DF2.", "rev-vdW-DF2": 648.0, "r²SCAN+rVV10": 673.0, "optB88-vdW": 623.0}, {"member": "Ru(C6H6)(chd)", "note": "No temperature can be given in RPBE. Perhaps lower in rev-vdW-DF2, r²SCAN+rVV10 and optB88-vdW. Its outcome depends on steps whose tops weren't found. The precursor's carbon has no sink in the model's main runs, so any that stays shuts the face, and limits the growth by assumption. A lack of deposition by the precursor alone, or a window's upper end, is therefore no sign that it's stable. In the other limit, if its carbon can also become graphite with no barrier, which may be too easy, the precursor alone first goes on depositing at 50 °C in rev-vdW-DF2."}, {"member": "Ru(C6H6)(tmm)", "note": "No temperature can be given in RPBE. The precursor's carbon has no sink in the model's main runs, so any that stays shuts the face, and limits the growth by assumption. A lack of deposition by the precursor alone, or a window's upper end, is therefore no sign that it's stable. In the other limit, if its carbon can also become graphite with no barrier, which may be too easy, the precursor alone first goes on depositing at 275 °C in rev-vdW-DF2.", "rev-vdW-DF2": 548.0, "optB88-vdW": 548.0}, {"member": "Ru(CH2CHCH2)2(cod)", "note": "No temperature can be given in RPBE. The precursor's carbon has no sink in the model's main runs, so any that stays shuts the face, and limits the growth by assumption. A lack of deposition by the precursor alone, or a window's upper end, is therefore no sign that it's stable. In the other limit, if its carbon can also become graphite with no barrier, which may be too easy, the precursor alone first goes on depositing at 350 °C in rev-vdW-DF2.", "rev-vdW-DF2": 623.0, "r²SCAN+rVV10": 648.0, "optB88-vdW": 598.0}, {"member": "Ru(CH2CHCHCH2)(CO)3", "note": "As the precursor lands, a ligand already lets go of much of its hold on the metal, so its binding includes that, and its first barriers aren't those of the whole molecule. Whether a search finds such a form is partly chance, and can make similar precursors' binding differ by over 2 eV. The precursor's carbon has no sink in the model's main runs, so any that stays shuts the face, and limits the growth by assumption. A lack of deposition by the precursor alone, or a window's upper end, is therefore no sign that it's stable. In the other limit, if its carbon can also become graphite with no barrier, which may be too easy, the precursor alone first goes on depositing at 250 °C in rev-vdW-DF2."}, {"member": "Ru(CH2CHCHCH2)(PhEt)", "note": "As the precursor lands, a ligand already lets go of much of its hold on the metal, so its binding includes that, and its first barriers aren't those of the whole molecule. Whether a search finds such a form is partly chance, and can make similar precursors' binding differ by over 2 eV. The precursor's carbon has no sink in the model's main runs, so any that stays shuts the face, and limits the growth by assumption. A lack of deposition by the precursor alone, or a window's upper end, is therefore no sign that it's stable. In the other limit, if its carbon can also become graphite with no barrier, which may be too easy, the precursor alone first goes on depositing at 200 °C in rev-vdW-DF2.", "rev-vdW-DF2": 473.0, "r²SCAN+rVV10": 498.0}, {"member": "Ru(CH3)Cp(CO)2", "note": "With shared crowding, 648 K. The precursor's carbon has no sink in the model's main runs, so any that stays shuts the face, and limits the growth by assumption. A lack of deposition by the precursor alone, or a window's upper end, is therefore no sign that it's stable. In the other limit, if its carbon can also become graphite with no barrier, which may be too easy, the precursor alone first goes on depositing at 400 °C in rev-vdW-DF2.", "rev-vdW-DF2": 673.0, "r²SCAN+rVV10": 723.0, "optB88-vdW": 673.0}, {"member": "Ru(CO)5", "note": "Perhaps lower in optB88-vdW and RPBE. The precursor's carbon has no sink in the model's main runs, so any that stays shuts the face, and limits the growth by assumption. A lack of deposition by the precursor alone, or a window's upper end, is therefore no sign that it's stable. In the other limit, if its carbon can also become graphite with no barrier, which may be too easy, the precursor alone first goes on depositing at 75 °C in rev-vdW-DF2.", "rev-vdW-DF2": 348.0, "r²SCAN+rVV10": 398.0}, {"member": "Ru(EtCp)(dmpd)", "note": "No temperature can be given in RPBE. The precursor's carbon has no sink in the model's main runs, so any that stays shuts the face, and limits the growth by assumption. A lack of deposition by the precursor alone, or a window's upper end, is therefore no sign that it's stable. In the other limit, if its carbon can also become graphite with no barrier, which may be too easy, the precursor alone first goes on depositing at 250 °C in rev-vdW-DF2.", "r²SCAN+rVV10": 548.0}, {"member": "Ru(EtCp)2", "note": "No temperature can be given in RPBE. With shared crowding, 548 K. The precursor's carbon has no sink in the model's main runs, so any that stays shuts the face, and limits the growth by assumption. A lack of deposition by the precursor alone, or a window's upper end, is therefore no sign that it's stable. In the other limit, if its carbon can also become graphite with no barrier, which may be too easy, the precursor alone first goes on depositing at 250 °C in rev-vdW-DF2."}, {"member": "Ru(Me-amd)2(CO)2", "note": "No temperature can be given in RPBE. As the precursor lands, a ligand already lets go of much of its hold on the metal, so its binding includes that, and its first barriers aren't those of the whole molecule. Whether a search finds such a form is partly chance, and can make similar precursors' binding differ by over 2 eV. The precursor's carbon has no sink in the model's main runs, so any that stays shuts the face, and limits the growth by assumption. A lack of deposition by the precursor alone, or a window's upper end, is therefore no sign that it's stable.", "r²SCAN+rVV10": 473.0}, {"member": "Ru(MeCp)2", "note": "No temperature can be given in RPBE. The precursor's carbon has no sink in the model's main runs, so any that stays shuts the face, and limits the growth by assumption. A lack of deposition by the precursor alone, or a window's upper end, is therefore no sign that it's stable. In the other limit, if its carbon can also become graphite with no barrier, which may be too easy, the precursor alone first goes on depositing at 375 °C in rev-vdW-DF2.", "rev-vdW-DF2": 648.0, "r²SCAN+rVV10": 698.0, "optB88-vdW": 648.0}, {"member": "Ru(PhEt)(chd)", "note": "No temperature can be given in RPBE. The precursor's carbon has no sink in the model's main runs, so any that stays shuts the face, and limits the growth by assumption. A lack of deposition by the precursor alone, or a window's upper end, is therefore no sign that it's stable. In the other limit, if its carbon can also become graphite with no barrier, which may be too easy, the precursor alone first goes on depositing at 225 °C in rev-vdW-DF2.", "rev-vdW-DF2": 498.0, "r²SCAN+rVV10": 548.0, "optB88-vdW": 498.0}, {"member": "Ru(acac)2(CO)2", "note": "No temperature can be given in RPBE. The precursor's carbon has no sink in the model's main runs, so any that stays shuts the face, and limits the growth by assumption. A lack of deposition by the precursor alone, or a window's upper end, is therefore no sign that it's stable.", "r²SCAN+rVV10": 473.0, "optB88-vdW": 423.0}, {"member": "Ru(acac)3", "note": "No temperature can be given in RPBE. The precursor's carbon has no sink in the model's main runs, so any that stays shuts the face, and limits the growth by assumption. A lack of deposition by the precursor alone, or a window's upper end, is therefore no sign that it's stable.", "r²SCAN+rVV10": 498.0}, {"member": "Ru(chd)(CO)3", "note": "The precursor's carbon has no sink in the model's main runs, so any that stays shuts the face, and limits the growth by assumption. A lack of deposition by the precursor alone, or a window's upper end, is therefore no sign that it's stable.", "optB88-vdW": 348.0}, {"member": "Ru(cod)(CO)3", "note": "The precursor's carbon has no sink in the model's main runs, so any that stays shuts the face, and limits the growth by assumption. A lack of deposition by the precursor alone, or a window's upper end, is therefore no sign that it's stable. In the other limit, if its carbon can also become graphite with no barrier, which may be too easy, the precursor alone first goes on depositing at 325 °C in rev-vdW-DF2.", "rev-vdW-DF2": 598.0, "r²SCAN+rVV10": 623.0, "optB88-vdW": 673.0, "RPBE": 698.0}, {"member": "Ru(cymene)(chd)", "note": "No temperature can be given in RPBE. The precursor's carbon has no sink in the model's main runs, so any that stays shuts the face, and limits the growth by assumption. A lack of deposition by the precursor alone, or a window's upper end, is therefore no sign that it's stable. In the other limit, if its carbon can also become graphite with no barrier, which may be too easy, the precursor alone first goes on depositing at 250 °C in rev-vdW-DF2.", "optB88-vdW": 498.0}, {"member": "Ru(cymene)(tmm)", "note": "No temperature can be given in RPBE. The precursor's carbon has no sink in the model's main runs, so any that stays shuts the face, and limits the growth by assumption. A lack of deposition by the precursor alone, or a window's upper end, is therefore no sign that it's stable. In the other limit, if its carbon can also become graphite with no barrier, which may be too easy, the precursor alone first goes on depositing at 250 °C in rev-vdW-DF2."}, {"member": "Ru(dmbd)(CO)3", "note": "The precursor's carbon has no sink in the model's main runs, so any that stays shuts the face, and limits the growth by assumption. A lack of deposition by the precursor alone, or a window's upper end, is therefore no sign that it's stable. In the other limit, if its carbon can also become graphite with no barrier, which may be too easy, the precursor alone first goes on depositing at 275 °C in rev-vdW-DF2.", "rev-vdW-DF2": 548.0, "r²SCAN+rVV10": 548.0, "optB88-vdW": 548.0, "RPBE": 473.0}, {"member": "Ru(dmpd)2", "note": "No temperature can be given in RPBE. The precursor's carbon has no sink in the model's main runs, so any that stays shuts the face, and limits the growth by assumption. A lack of deposition by the precursor alone, or a window's upper end, is therefore no sign that it's stable. In the other limit, if its carbon can also become graphite with no barrier, which may be too easy, the precursor alone first goes on depositing at 200 °C in rev-vdW-DF2.", "rev-vdW-DF2": 473.0, "r²SCAN+rVV10": 498.0, "optB88-vdW": 473.0}, {"member": "Ru(hfac)2(CO)2", "note": "No temperature can be given in rev-vdW-DF2, r²SCAN+rVV10, optB88-vdW and RPBE. The precursor's carbon has no sink in the model's main runs, so any that stays shuts the face, and limits the growth by assumption. A lack of deposition by the precursor alone, or a window's upper end, is therefore no sign that it's stable. In the other limit, if its carbon can also become graphite with no barrier, which may be too easy, the precursor alone still stops up to 650 °C in rev-vdW-DF2. Other residues, or fragments that don't reach bare C, can still shut the face, so that is no sign of stability either."}, {"member": "Ru(tmm)(CO)3", "note": "The precursor's carbon has no sink in the model's main runs, so any that stays shuts the face, and limits the growth by assumption. A lack of deposition by the precursor alone, or a window's upper end, is therefore no sign that it's stable. In the other limit, if its carbon can also become graphite with no barrier, which may be too easy, the precursor alone first goes on depositing at 300 °C in rev-vdW-DF2.", "r²SCAN+rVV10": 598.0, "RPBE": 473.0}, {"member": "Ru3(CO)12", "note": "Perhaps lower in RPBE. The precursor's carbon has no sink in the model's main runs, so any that stays shuts the face, and limits the growth by assumption. A lack of deposition by the precursor alone, or a window's upper end, is therefore no sign that it's stable.", "r²SCAN+rVV10": 398.0, "optB88-vdW": 348.0}, {"member": "RuCp2", "note": "No temperature can be given in RPBE. With shared crowding, 623 K. The precursor's carbon has no sink in the model's main runs, so any that stays shuts the face, and limits the growth by assumption. A lack of deposition by the precursor alone, or a window's upper end, is therefore no sign that it's stable. In the other limit, if its carbon can also become graphite with no barrier, which may be too easy, the precursor alone first goes on depositing at 375 °C in rev-vdW-DF2.", "rev-vdW-DF2": 648.0, "r²SCAN+rVV10": 673.0, "optB88-vdW": 623.0}, {"member": "[RuCl2(CO)3]2", "note": "The precursor's carbon has no sink in the model's main runs, so any that stays shuts the face, and limits the growth by assumption. A lack of deposition by the precursor alone, or a window's upper end, is therefore no sign that it's stable. In the other limit, if its carbon can also become graphite with no barrier, which may be too easy, the precursor alone first goes on depositing at 300 °C in rev-vdW-DF2. RuCl3 (which is assumed to be as volatile as RuI3) leaves as fast as its vapour pressure in the model allows at 425 to 475 °C in rev-vdW-DF2; 375 to 550 °C in r²SCAN+rVV10; 425 to 525 °C in optB88-vdW. That rate is an upper bound, and the pressure can be several powers of ten off, so any etching, onset or end of growth there is unsure.", "r²SCAN+rVV10": 623.0, "optB88-vdW": 598.0, "RPBE": 623.0}]}, {"quantity": "the width of the film's window of self-limited growth up to 400 °C, in K (25 for each temperature in it)", "methods_and_checks": ["Our own mean-field simulations of thermal ALD on one face of the film, every 25 °C from 50 to 650 °C, with rate constants from plane-wave DFT: rev-vdW-DF2's structures and vibrations, and each functional's single points. The model has only the film's own surface and buries free carbon only where a quantity says so, so it can miss the decomposition that ends a real window. It assumes that by-products never return, so that an uphill cycle can run, that a dose of Si or B limits itself, and that just one layer of a compound film can react in a cycle, and mixes freely. It also assumes that H and a co-reactant's own species don't crowd the precursor's, though in DFT's layers they do. Many windows rest on that, so a note gives rev-vdW-DF2's value with shared crowding where it differs. Each cycle has its own list of steps, whose choice can change a carbon-bearing precursor's growth hundreds of times, and decide whether there is any. A full layer can jam, since a step's products need their whole size in it, which can give a false lack of growth. Growth can be very sensitive to those sizes: making one residue 7% smaller cut one cycle's a hundredfold, and giving fragments that differ only in H their own sizes, in place of one, moved some onsets by over 200 K, in several functionals alike. Growth counts as the film's where it's near its composition, the precursor doesn't go on depositing with its residues, and no one foreign solid stays favoured, with over one atom a nm² of its foreign elements on the face, through all the doses (in unlimited growth, the precursor's) of the last cycle, or of most of the last ones where they swing. One usually is after some dose, so a real film may be impure. Growth doesn't count as self-limited where a longer dose of the precursor, or of a co-reactant with Al or Zn, was found to raise the deposit steeply, to several layers. All four functionals put every checked deposition from a halide, a carbonyl or RuO4 too far uphill, by about half of its enthalpy's mean size, so a lack of growth, or etching, may be false even where they agree. This model missed our pass mark against published processes (70% of each outcome right, and temperatures within 50 K, better than guessing their median and 75% in order). So did an earlier version, whose cases guided its changes. It ran at its own doses, on flat faces, and is fitted to no case, but wasn't built blind to any. Growth counted, self-limited or not, at any temperature that the paper tried, unless one foreign solid stayed favoured. The figures are rev-vdW-DF2's. Its new cases are too few for a pass. Of 6 processes that grew the metal, it grew it in 3, but all of those are just old cases with one more dose. In 6 that grew an oxide or a nitride, it grew no metal, but nothing else either. For 7 precursors, its temperatures of decomposition were a mean 219 K from the published ones (42% of the absolute temperature; +162 K with its sign), or 120 K (23%; +40 K) if their carbon can become graphite, against 85 K for guessing their median. Many of the published ones are only upper bounds, and one is disputed. On the old cases, which are no test of the changes, it grew the metal in 19 of the 24 that did (RPBE in 4, and rev-vdW-DF2 in 2 if every adsorbate crowds every other), and wrongly in 3 of the 11 that didn't. It was off by 78 K (16%; +58 K) in 18 lowest reported temperatures of growth, against 47 K for guessing, and by 267 K (50%; +255 K) in 8 of decomposition, or 126 K (24%; +37 K) with graphite, against 86 K. Temperatures outside 50 to 650 °C count as those ends, and without graphite 9 of the 15 precursors didn't decompose below 650 °C. Most of the processes that grew the metal burn the ligands of Ru, Rh or Ir, and none confirms the model's growth from a chloride, or of a silicide or an aluminide. The model also missed our pass mark on published processes for Co, Cu, Ni, Pt, W and four nitrides, with no silicide or aluminide among them. They were listed beforehand, but the model was then changed after runs on closely related cycles, and a few weren't calculated. In rev-vdW-DF2 it grew the metal in 13 of 15 that did (7 if every adsorbate crowds every other, and 4 in RPBE), though two of those were only a Cu precursor's own decomposition. The count stayed at 13 until more of nitrogen's steps were added, which made it 14, but that came after these results had been seen, so the gain is no test. It grew the metal in just 2 of 12 more that had been set aside as poorer tests. It grew a conducting nitride in 2 of 10 that did, and only from 450 °C. Of 28 that gave an oxide, another nitride or nothing, it wrongly grew the conductor in 11 (4 with that crowding), and nothing in 14. With O₂ or O₃ as the only co-reactant, all 12 processes of Co, Cu, Ni and W really gave oxides, but it gave the metal in 7. It was off by a mean 122 K (23% of the absolute temperature; +89 K with its sign) in 11 lowest reported temperatures of growth, most of all on the nitrides, against 79 K for guessing their median. In 11 temperatures of decomposition, many only bounds and none on Cu or Ni, it was off by 264 K (51%; +264 K), or 135 K (26%; +84 K) with graphite, against 66 K. Those figures count as 650 °C the 2 that didn't grow below that, and the 7 that didn't decompose (1 with graphite)."], "members": [{"member": "Ru(C2H5)Cp(CO)2", "note": "With shared crowding, 0 K. The precursor's own deposition leaves 150 K of rev-vdW-DF2's window if its carbon can also become graphite with no barrier. At 325 °C rev-vdW-DF2 favours solid C after Ru(C2H5)Cp(CO)2, by 0.87 eV an atom; and RuO2 after O2, by 0.66 eV an atom. The model keeps such atoms on top, for another dose to remove, so a real film may be less pure, or that solid. The precursor's carbon has no sink in the model's main runs, so any that stays shuts the face, and limits the growth by assumption. A lack of deposition by the precursor alone, or a window's upper end, is therefore no sign that it's stable. In the other limit, if its carbon can also become graphite with no barrier, which may be too easy, the precursor alone first goes on depositing at 375 °C in rev-vdW-DF2. RuO2 leaves as fast as its vapour pressure in the model allows at 500 °C in RPBE. That rate is an upper bound, and the pressure can be several powers of ten off, so any etching, onset or end of growth there is unsure. Up to 400 °C the film is etched as RuO4 in only some functionals (375 to 400 °C in RPBE), so that may be their error.", "rev-vdW-DF2": 200.0}, {"member": "Ru(C6H6)(chd)", "note": "With shared crowding, 0 K. The precursor's own deposition leaves 0 K of rev-vdW-DF2's window if its carbon can also become graphite with no barrier. At 350 °C rev-vdW-DF2 favours solid C after Ru(C6H6)(chd), by 0.57 eV an atom; and RuO2 after O2, by 0.64 eV an atom. The model keeps such atoms on top, for another dose to remove, so a real film may be less pure, or that solid. Its outcome depends on steps whose tops weren't found. The precursor's carbon has no sink in the model's main runs, so any that stays shuts the face, and limits the growth by assumption. A lack of deposition by the precursor alone, or a window's upper end, is therefore no sign that it's stable. In the other limit, if its carbon can also become graphite with no barrier, which may be too easy, the precursor alone first goes on depositing at 50 °C in rev-vdW-DF2. RuO2 leaves as fast as its vapour pressure in the model allows at 500 °C in RPBE. That rate is an upper bound, and the pressure can be several powers of ten off, so any etching, onset or end of growth there is unsure. Up to 400 °C the film is etched as RuO4 in only some functionals (350 to 400 °C in RPBE), so that may be their error.", "RPBE": 0.0}, {"member": "Ru(C6H6)(tmm)", "note": "With shared crowding, 0 K. The precursor's own deposition leaves 25 K of rev-vdW-DF2's window if its carbon can also become graphite with no barrier. At 325 °C rev-vdW-DF2 favours solid C after Ru(C6H6)(tmm), by 0.70 eV an atom; and RuO2 after O2, by 0.66 eV an atom. The model keeps such atoms on top, for another dose to remove, so a real film may be less pure, or that solid. The precursor's carbon has no sink in the model's main runs, so any that stays shuts the face, and limits the growth by assumption. A lack of deposition by the precursor alone, or a window's upper end, is therefore no sign that it's stable. In the other limit, if its carbon can also become graphite with no barrier, which may be too easy, the precursor alone first goes on depositing at 275 °C in rev-vdW-DF2. RuO2 leaves as fast as its vapour pressure in the model allows at 500 °C in RPBE. That rate is an upper bound, and the pressure can be several powers of ten off, so any etching, onset or end of growth there is unsure. Up to 400 °C the film is etched as RuO4 in only some functionals (350 to 400 °C in RPBE), so that may be their error.", "RPBE": 0.0}, {"member": "Ru(CH2CHCH2)2(cod)", "note": "With shared crowding, 0 K. The precursor's own deposition leaves 0 K of rev-vdW-DF2's window if its carbon can also become graphite with no barrier. At 400 °C rev-vdW-DF2 favours solid C after Ru(CH2CHCH2)2(cod), by 0.53 eV an atom; and RuO2 after O2, by 0.59 eV an atom. The model keeps such atoms on top, for another dose to remove, so a real film may be less pure, or that solid. The precursor's carbon has no sink in the model's main runs, so any that stays shuts the face, and limits the growth by assumption. A lack of deposition by the precursor alone, or a window's upper end, is therefore no sign that it's stable. In the other limit, if its carbon can also become graphite with no barrier, which may be too easy, the precursor alone first goes on depositing at 350 °C in rev-vdW-DF2. RuO2 leaves as fast as its vapour pressure in the model allows at 500 °C in RPBE. That rate is an upper bound, and the pressure can be several powers of ten off, so any etching, onset or end of growth there is unsure. At 350 to 375 °C in rev-vdW-DF2; 400 °C in optB88-vdW the cycles don't settle, but swing, and their mean is given. Such swings need the model's uniform layer, and may not be real. Up to 400 °C the film is etched as RuO4 in only some functionals (350 to 400 °C in RPBE), so that may be their error.", "r²SCAN+rVV10": 0.0, "optB88-vdW": 0.0, "RPBE": 0.0}, {"member": "Ru(CH2CHCHCH2)(CO)3", "note": "With shared crowding, 0 K. At 275 °C rev-vdW-DF2 favours solid C after Ru(CH2CHCHCH2)(CO)3, by 1.00 eV an atom; and RuO2 after O2, by 0.70 eV an atom. The model keeps such atoms on top, for another dose to remove, so a real film may be less pure, or that solid. As the precursor lands, a ligand already lets go of much of its hold on the metal, so its binding includes that, and its first barriers aren't those of the whole molecule. Whether a search finds such a form is partly chance, and can make similar precursors' binding differ by over 2 eV. The precursor's carbon has no sink in the model's main runs, so any that stays shuts the face, and limits the growth by assumption. A lack of deposition by the precursor alone, or a window's upper end, is therefore no sign that it's stable. In the other limit, if its carbon can also become graphite with no barrier, which may be too easy, the precursor alone first goes on depositing at 250 °C in rev-vdW-DF2. RuO2 leaves as fast as its vapour pressure in the model allows at 500 °C in RPBE. That rate is an upper bound, and the pressure can be several powers of ten off, so any etching, onset or end of growth there is unsure.", "rev-vdW-DF2": 300.0, "r²SCAN+rVV10": 300.0, "optB88-vdW": 200.0, "RPBE": 225.0}, {"member": "Ru(CH2CHCHCH2)(PhEt)", "note": "With shared crowding, 0 K. The precursor's own deposition leaves 25 K of rev-vdW-DF2's window if its carbon can also become graphite with no barrier. At 350 °C rev-vdW-DF2 favours solid C after Ru(CH2CHCHCH2)(PhEt), by 0.79 eV an atom; and RuO2 after O2, by 0.64 eV an atom. The model keeps such atoms on top, for another dose to remove, so a real film may be less pure, or that solid. As the precursor lands, a ligand already lets go of much of its hold on the metal, so its binding includes that, and its first barriers aren't those of the whole molecule. Whether a search finds such a form is partly chance, and can make similar precursors' binding differ by over 2 eV. The precursor's carbon has no sink in the model's main runs, so any that stays shuts the face, and limits the growth by assumption. A lack of deposition by the precursor alone, or a window's upper end, is therefore no sign that it's stable. In the other limit, if its carbon can also become graphite with no barrier, which may be too easy, the precursor alone first goes on depositing at 200 °C in rev-vdW-DF2. RuO2 leaves as fast as its vapour pressure in the model allows at 500 °C in RPBE. That rate is an upper bound, and the pressure can be several powers of ten off, so any etching, onset or end of growth there is unsure. "}, {"member": "Ru(CH3)Cp(CO)2", "note": "With shared crowding, 0 K. At 325 °C rev-vdW-DF2 favours solid C after Ru(CH3)Cp(CO)2, by 0.91 eV an atom; and RuO2 after O2, by 0.66 eV an atom. The model keeps such atoms on top, for another dose to remove, so a real film may be less pure, or that solid. The precursor's carbon has no sink in the model's main runs, so any that stays shuts the face, and limits the growth by assumption. A lack of deposition by the precursor alone, or a window's upper end, is therefore no sign that it's stable. In the other limit, if its carbon can also become graphite with no barrier, which may be too easy, the precursor alone first goes on depositing at 400 °C in rev-vdW-DF2. RuO2 leaves as fast as its vapour pressure in the model allows at 500 °C in RPBE. That rate is an upper bound, and the pressure can be several powers of ten off, so any etching, onset or end of growth there is unsure. Up to 400 °C the film is etched as RuO4 in only some functionals (375 °C in RPBE), so that may be their error.", "rev-vdW-DF2": 200.0}, {"member": "Ru(CO)5", "note": "With shared crowding, 0 K. At 75 °C rev-vdW-DF2 favours solid RuO2 after O2, by 0.86 eV an atom. The model keeps such atoms on top, for another dose to remove, so a real film may be less pure, or that solid. The precursor's carbon has no sink in the model's main runs, so any that stays shuts the face, and limits the growth by assumption. A lack of deposition by the precursor alone, or a window's upper end, is therefore no sign that it's stable. In the other limit, if its carbon can also become graphite with no barrier, which may be too easy, the precursor alone first goes on depositing at 75 °C in rev-vdW-DF2. RuO2 leaves as fast as its vapour pressure in the model allows at 500 °C in RPBE. That rate is an upper bound, and the pressure can be several powers of ten off, so any etching, onset or end of growth there is unsure.", "rev-vdW-DF2": 50.0, "r²SCAN+rVV10": 50.0, "RPBE": 0.0}, {"member": "Ru(EtCp)(dmpd)", "note": "With shared crowding, 0 K. The precursor's own deposition leaves 0 K of rev-vdW-DF2's window if its carbon can also become graphite with no barrier. At 375 °C rev-vdW-DF2 favours solid C after Ru(EtCp)(dmpd), by 0.73 eV an atom; and RuO2 after O2, by 0.61 eV an atom. The model keeps such atoms on top, for another dose to remove, so a real film may be less pure, or that solid. The precursor's carbon has no sink in the model's main runs, so any that stays shuts the face, and limits the growth by assumption. A lack of deposition by the precursor alone, or a window's upper end, is therefore no sign that it's stable. In the other limit, if its carbon can also become graphite with no barrier, which may be too easy, the precursor alone first goes on depositing at 250 °C in rev-vdW-DF2. RuO2 leaves as fast as its vapour pressure in the model allows at 500 °C in RPBE. That rate is an upper bound, and the pressure can be several powers of ten off, so any etching, onset or end of growth there is unsure. Up to 400 °C the film is etched as RuO4 in only some functionals (350 to 400 °C in RPBE), so that may be their error.", "r²SCAN+rVV10": 50.0, "RPBE": 0.0}, {"member": "Ru(EtCp)2", "note": "With shared crowding, 0 K. The precursor's own deposition leaves 0 K of rev-vdW-DF2's window if its carbon can also become graphite with no barrier. At 350 °C rev-vdW-DF2 favours solid C after Ru(EtCp)2, by 0.61 eV an atom; and RuO2 after O2, by 0.64 eV an atom. The model keeps such atoms on top, for another dose to remove, so a real film may be less pure, or that solid. The precursor's carbon has no sink in the model's main runs, so any that stays shuts the face, and limits the growth by assumption. A lack of deposition by the precursor alone, or a window's upper end, is therefore no sign that it's stable. In the other limit, if its carbon can also become graphite with no barrier, which may be too easy, the precursor alone first goes on depositing at 250 °C in rev-vdW-DF2. RuO2 leaves as fast as its vapour pressure in the model allows at 500 °C in RPBE. That rate is an upper bound, and the pressure can be several powers of ten off, so any etching, onset or end of growth there is unsure. Up to 400 °C the film is etched as RuO4 in only some functionals (350 to 400 °C in RPBE), so that may be their error.", "RPBE": 0.0}, {"member": "Ru(Me-amd)2(CO)2", "note": "With shared crowding, 0 K. The precursor's own deposition leaves 0 K of rev-vdW-DF2's window if its carbon can also become graphite with no barrier. At 325 °C rev-vdW-DF2 favours solid C after Ru(Me-amd)2(CO)2, by 1.00 eV an atom; and RuO2 after O2, by 0.66 eV an atom. The model keeps such atoms on top, for another dose to remove, so a real film may be less pure, or that solid. As the precursor lands, a ligand already lets go of much of its hold on the metal, so its binding includes that, and its first barriers aren't those of the whole molecule. Whether a search finds such a form is partly chance, and can make similar precursors' binding differ by over 2 eV. The precursor's carbon has no sink in the model's main runs, so any that stays shuts the face, and limits the growth by assumption. A lack of deposition by the precursor alone, or a window's upper end, is therefore no sign that it's stable. RuO2 leaves as fast as its vapour pressure in the model allows at 500 °C in RPBE. That rate is an upper bound, and the pressure can be several powers of ten off, so any etching, onset or end of growth there is unsure. Up to 400 °C the film is etched as RuO4 in only some functionals (350 to 400 °C in RPBE), so that may be their error.", "rev-vdW-DF2": 200.0, "optB88-vdW": 200.0, "RPBE": 0.0}, {"member": "Ru(MeCp)2", "note": "With shared crowding, 0 K. The precursor's own deposition leaves 75 K of rev-vdW-DF2's window if its carbon can also become graphite with no barrier. At 350 °C rev-vdW-DF2 favours solid C after Ru(MeCp)2, by 0.68 eV an atom; and RuO2 after O2, by 0.64 eV an atom. The model keeps such atoms on top, for another dose to remove, so a real film may be less pure, or that solid. The precursor's carbon has no sink in the model's main runs, so any that stays shuts the face, and limits the growth by assumption. A lack of deposition by the precursor alone, or a window's upper end, is therefore no sign that it's stable. In the other limit, if its carbon can also become graphite with no barrier, which may be too easy, the precursor alone first goes on depositing at 375 °C in rev-vdW-DF2. RuO2 leaves as fast as its vapour pressure in the model allows at 500 °C in RPBE. That rate is an upper bound, and the pressure can be several powers of ten off, so any etching, onset or end of growth there is unsure. Up to 400 °C the film is etched as RuO4 in only some functionals (350 to 400 °C in RPBE), so that may be their error.", "RPBE": 0.0}, {"member": "Ru(PF3)5", "note": "RuO2 leaves as fast as its vapour pressure in the model allows at 500 °C in RPBE. That rate is an upper bound, and the pressure can be several powers of ten off, so any etching, onset or end of growth there is unsure. Up to 400 °C the film is etched as RuO4 in only some functionals (350 to 400 °C in RPBE), so that may be their error.", "rev-vdW-DF2": 0.0, "RPBE": 0.0}, {"member": "Ru(PhEt)(chd)", "note": "With shared crowding, 0 K. The precursor's own deposition leaves 0 K of rev-vdW-DF2's window if its carbon can also become graphite with no barrier. At 350 °C rev-vdW-DF2 favours solid C after Ru(PhEt)(chd), by 0.70 eV an atom; and RuO2 after O2, by 0.64 eV an atom. The model keeps such atoms on top, for another dose to remove, so a real film may be less pure, or that solid. The precursor's carbon has no sink in the model's main runs, so any that stays shuts the face, and limits the growth by assumption. A lack of deposition by the precursor alone, or a window's upper end, is therefore no sign that it's stable. In the other limit, if its carbon can also become graphite with no barrier, which may be too easy, the precursor alone first goes on depositing at 225 °C in rev-vdW-DF2. RuO2 leaves as fast as its vapour pressure in the model allows at 500 °C in RPBE. That rate is an upper bound, and the pressure can be several powers of ten off, so any etching, onset or end of growth there is unsure. At 225 °C in rev-vdW-DF2 the cycles don't settle, but swing, and their mean is given. Such swings need the model's uniform layer, and may not be real. Up to 400 °C the film is etched as RuO4 in only some functionals (350 to 400 °C in RPBE), so that may be their error.", "r²SCAN+rVV10": 50.0, "RPBE": 0.0}, {"member": "Ru(acac)2(CO)2", "note": "With shared crowding, 0 K. At 250 °C rev-vdW-DF2 favours solid C after Ru(acac)2(CO)2, by 0.85 eV an atom; and RuO2 after O2, by 0.72 eV an atom. The model keeps such atoms on top, for another dose to remove, so a real film may be less pure, or that solid. The precursor's carbon has no sink in the model's main runs, so any that stays shuts the face, and limits the growth by assumption. A lack of deposition by the precursor alone, or a window's upper end, is therefore no sign that it's stable. RuO2 leaves as fast as its vapour pressure in the model allows at 500 °C in RPBE. That rate is an upper bound, and the pressure can be several powers of ten off, so any etching, onset or end of growth there is unsure. Up to 400 °C the film is etched as RuO4 in only some functionals (350 to 400 °C in RPBE), so that may be their error.", "rev-vdW-DF2": 325.0, "r²SCAN+rVV10": 275.0, "optB88-vdW": 275.0, "RPBE": 0.0}, {"member": "Ru(acac)3", "note": "With shared crowding, 0 K. The precursor's own deposition leaves 25 K of rev-vdW-DF2's window if its carbon can also become graphite with no barrier. At 300 °C rev-vdW-DF2 favours solid C after Ru(acac)3, by 0.80 eV an atom; and RuO2 after O2, by 0.68 eV an atom. The model keeps such atoms on top, for another dose to remove, so a real film may be less pure, or that solid. The precursor's carbon has no sink in the model's main runs, so any that stays shuts the face, and limits the growth by assumption. A lack of deposition by the precursor alone, or a window's upper end, is therefore no sign that it's stable. RuO2 leaves as fast as its vapour pressure in the model allows at 500 °C in RPBE. That rate is an upper bound, and the pressure can be several powers of ten off, so any etching, onset or end of growth there is unsure. Up to 400 °C the film is etched as RuO4 in only some functionals (350 to 400 °C in RPBE), so that may be their error.", "rev-vdW-DF2": 250.0, "r²SCAN+rVV10": 225.0, "optB88-vdW": 225.0, "RPBE": 0.0}, {"member": "Ru(chd)(CO)3", "note": "With shared crowding, 0 K. At 75 °C rev-vdW-DF2 favours solid RuO2 after O2, by 0.86 eV an atom. The model keeps such atoms on top, for another dose to remove, so a real film may be less pure, or that solid. The precursor's carbon has no sink in the model's main runs, so any that stays shuts the face, and limits the growth by assumption. A lack of deposition by the precursor alone, or a window's upper end, is therefore no sign that it's stable. RuO2 leaves as fast as its vapour pressure in the model allows at 500 °C in RPBE. That rate is an upper bound, and the pressure can be several powers of ten off, so any etching, onset or end of growth there is unsure.", "RPBE": 0.0}, {"member": "Ru(cod)(CO)3", "note": "With shared crowding, 0 K. The precursor's own deposition leaves 0 K of rev-vdW-DF2's window if its carbon can also become graphite with no barrier. At 400 °C rev-vdW-DF2 favours solid C after Ru(cod)(CO)3, by 1.14 eV an atom; and RuO2 after O2, by 0.59 eV an atom. The model keeps such atoms on top, for another dose to remove, so a real film may be less pure, or that solid. The precursor's carbon has no sink in the model's main runs, so any that stays shuts the face, and limits the growth by assumption. A lack of deposition by the precursor alone, or a window's upper end, is therefore no sign that it's stable. In the other limit, if its carbon can also become graphite with no barrier, which may be too easy, the precursor alone first goes on depositing at 325 °C in rev-vdW-DF2. RuO2 leaves as fast as its vapour pressure in the model allows at 500 °C in RPBE. That rate is an upper bound, and the pressure can be several powers of ten off, so any etching, onset or end of growth there is unsure. At 325 to 375 °C in rev-vdW-DF2; 325 °C in r²SCAN+rVV10; 350 to 400 °C in optB88-vdW; 375 to 400 °C in RPBE the cycles don't settle, but swing, and their mean is given. Such swings need the model's uniform layer, and may not be real. Up to 400 °C the film is etched as RuO4 in only some functionals (350 to 400 °C in RPBE), so that may be their error.", "RPBE": 0.0}, {"member": "Ru(cymene)(chd)", "note": "With shared crowding, 0 K. The precursor's own deposition leaves 0 K of rev-vdW-DF2's window if its carbon can also become graphite with no barrier. At 350 °C rev-vdW-DF2 favours solid C after Ru(cymene)(chd), by 0.65 eV an atom; and RuO2 after O2, by 0.64 eV an atom. The model keeps such atoms on top, for another dose to remove, so a real film may be less pure, or that solid. The precursor's carbon has no sink in the model's main runs, so any that stays shuts the face, and limits the growth by assumption. A lack of deposition by the precursor alone, or a window's upper end, is therefore no sign that it's stable. In the other limit, if its carbon can also become graphite with no barrier, which may be too easy, the precursor alone first goes on depositing at 250 °C in rev-vdW-DF2. RuO2 leaves as fast as its vapour pressure in the model allows at 500 °C in RPBE. That rate is an upper bound, and the pressure can be several powers of ten off, so any etching, onset or end of growth there is unsure. Up to 400 °C the film is etched as RuO4 in only some functionals (350 to 400 °C in RPBE), so that may be their error.", "RPBE": 0.0}, {"member": "Ru(cymene)(tmm)", "note": "With shared crowding, 0 K. The precursor's own deposition leaves 0 K of rev-vdW-DF2's window if its carbon can also become graphite with no barrier. At 350 °C rev-vdW-DF2 favours solid C after Ru(cymene)(tmm), by 0.78 eV an atom; and RuO2 after O2, by 0.64 eV an atom. The model keeps such atoms on top, for another dose to remove, so a real film may be less pure, or that solid. The precursor's carbon has no sink in the model's main runs, so any that stays shuts the face, and limits the growth by assumption. A lack of deposition by the precursor alone, or a window's upper end, is therefore no sign that it's stable. In the other limit, if its carbon can also become graphite with no barrier, which may be too easy, the precursor alone first goes on depositing at 250 °C in rev-vdW-DF2. RuO2 leaves as fast as its vapour pressure in the model allows at 500 °C in RPBE. That rate is an upper bound, and the pressure can be several powers of ten off, so any etching, onset or end of growth there is unsure. Up to 400 °C the film is etched as RuO4 in only some functionals (350 to 400 °C in RPBE), so that may be their error.", "RPBE": 0.0}, {"member": "Ru(dmbd)(CO)3", "note": "With shared crowding, 0 K. The precursor's own deposition leaves 25 K of rev-vdW-DF2's window if its carbon can also become graphite with no barrier. At 325 °C rev-vdW-DF2 favours solid C after Ru(dmbd)(CO)3, by 1.00 eV an atom; and RuO2 after O2, by 0.66 eV an atom. The model keeps such atoms on top, for another dose to remove, so a real film may be less pure, or that solid. The precursor's carbon has no sink in the model's main runs, so any that stays shuts the face, and limits the growth by assumption. A lack of deposition by the precursor alone, or a window's upper end, is therefore no sign that it's stable. In the other limit, if its carbon can also become graphite with no barrier, which may be too easy, the precursor alone first goes on depositing at 275 °C in rev-vdW-DF2. RuO2 leaves as fast as its vapour pressure in the model allows at 500 °C in RPBE. That rate is an upper bound, and the pressure can be several powers of ten off, so any etching, onset or end of growth there is unsure. At 250 °C in rev-vdW-DF2 the cycles don't settle, but swing, and their mean is given. Such swings need the model's uniform layer, and may not be real.", "optB88-vdW": 200.0, "RPBE": 225.0}, {"member": "Ru(dmpd)2", "note": "With shared crowding, 0 K. The precursor's own deposition leaves 0 K of rev-vdW-DF2's window if its carbon can also become graphite with no barrier. At 350 °C rev-vdW-DF2 favours solid C after Ru(dmpd)2, by 0.81 eV an atom; and RuO2 after O2, by 0.64 eV an atom. The model keeps such atoms on top, for another dose to remove, so a real film may be less pure, or that solid. The precursor's carbon has no sink in the model's main runs, so any that stays shuts the face, and limits the growth by assumption. A lack of deposition by the precursor alone, or a window's upper end, is therefore no sign that it's stable. In the other limit, if its carbon can also become graphite with no barrier, which may be too easy, the precursor alone first goes on depositing at 200 °C in rev-vdW-DF2. RuO2 leaves as fast as its vapour pressure in the model allows at 500 °C in RPBE. That rate is an upper bound, and the pressure can be several powers of ten off, so any etching, onset or end of growth there is unsure. Up to 400 °C the film is etched as RuO4 in only some functionals (350 to 400 °C in RPBE), so that may be their error.", "rev-vdW-DF2": 150.0, "RPBE": 0.0}, {"member": "Ru(hfac)2(CO)2", "note": "The precursor's carbon has no sink in the model's main runs, so any that stays shuts the face, and limits the growth by assumption. A lack of deposition by the precursor alone, or a window's upper end, is therefore no sign that it's stable. In the other limit, if its carbon can also become graphite with no barrier, which may be too easy, the precursor alone still stops up to 650 °C in rev-vdW-DF2. Other residues, or fragments that don't reach bare C, can still shut the face, so that is no sign of stability either. RuO2 leaves as fast as its vapour pressure in the model allows at 500 °C in RPBE. That rate is an upper bound, and the pressure can be several powers of ten off, so any etching, onset or end of growth there is unsure. Up to 400 °C the film is etched as RuO4 in only some functionals (350 to 400 °C in RPBE), so that may be their error.", "rev-vdW-DF2": 0.0, "r²SCAN+rVV10": 0.0, "optB88-vdW": 0.0, "RPBE": 0.0}, {"member": "Ru(tmm)(CO)3", "note": "With shared crowding, 0 K. The precursor's own deposition leaves 200 K of rev-vdW-DF2's window if its carbon can also become graphite with no barrier. At 250 °C rev-vdW-DF2 favours solid C after Ru(tmm)(CO)3, by 1.01 eV an atom; and RuO2 after O2, by 0.72 eV an atom. The model keeps such atoms on top, for another dose to remove, so a real film may be less pure, or that solid. The precursor's carbon has no sink in the model's main runs, so any that stays shuts the face, and limits the growth by assumption. A lack of deposition by the precursor alone, or a window's upper end, is therefore no sign that it's stable. In the other limit, if its carbon can also become graphite with no barrier, which may be too easy, the precursor alone first goes on depositing at 300 °C in rev-vdW-DF2. RuO2 leaves as fast as its vapour pressure in the model allows at 500 °C in RPBE. That rate is an upper bound, and the pressure can be several powers of ten off, so any etching, onset or end of growth there is unsure.", "rev-vdW-DF2": 300.0, "r²SCAN+rVV10": 275.0, "optB88-vdW": 275.0, "RPBE": 275.0}, {"member": "Ru3(CO)12", "note": "With shared crowding, 0 K. At 75 °C rev-vdW-DF2 favours solid RuO2 after O2, by 0.86 eV an atom. The model keeps such atoms on top, for another dose to remove, so a real film may be less pure, or that solid. The precursor's carbon has no sink in the model's main runs, so any that stays shuts the face, and limits the growth by assumption. A lack of deposition by the precursor alone, or a window's upper end, is therefore no sign that it's stable. RuO2 leaves as fast as its vapour pressure in the model allows at 500 °C in RPBE. That rate is an upper bound, and the pressure can be several powers of ten off, so any etching, onset or end of growth there is unsure.", "rev-vdW-DF2": 50.0, "r²SCAN+rVV10": 50.0, "RPBE": 0.0}, {"member": "RuCl4", "note": "RuCl3 (which is assumed to be as volatile as RuI3) or RuO2 leaves as fast as its vapour pressure in the model allows at 400 to 600 °C in rev-vdW-DF2; 350 to 600 °C in r²SCAN+rVV10; 425 to 625 °C in optB88-vdW; 500 °C in RPBE. That rate is an upper bound, and the pressure can be several powers of ten off, so any etching, onset or end of growth there is unsure. Each functional takes free RuCl4 at its own lowest spin, with 0 unpaired electrons in rev-vdW-DF2, but 4 in r²SCAN+rVV10. On the face they all began from rev-vdW-DF2's spin, so one that favours another may bind it too weakly, by up to several tenths of an eV. Up to 400 °C the film is etched as RuCl3 (which is assumed to be as volatile as RuI3) in only some functionals (375 to 400 °C in RPBE), so that may be their error. Up to 400 °C the film is etched as RuO4 in only some functionals (350 °C in RPBE), so that may be their error.", "rev-vdW-DF2": 0.0, "r²SCAN+rVV10": 0.0, "optB88-vdW": 0.0, "RPBE": 0.0}, {"member": "RuCp2", "note": "With shared crowding, 0 K. The precursor's own deposition leaves 50 K of rev-vdW-DF2's window if its carbon can also become graphite with no barrier. At 375 °C rev-vdW-DF2 favours solid C after RuCp2, by 0.77 eV an atom; and RuO2 after O2, by 0.61 eV an atom. The model keeps such atoms on top, for another dose to remove, so a real film may be less pure, or that solid. The precursor's carbon has no sink in the model's main runs, so any that stays shuts the face, and limits the growth by assumption. A lack of deposition by the precursor alone, or a window's upper end, is therefore no sign that it's stable. In the other limit, if its carbon can also become graphite with no barrier, which may be too easy, the precursor alone first goes on depositing at 375 °C in rev-vdW-DF2. RuO2 leaves as fast as its vapour pressure in the model allows at 500 °C in RPBE. That rate is an upper bound, and the pressure can be several powers of ten off, so any etching, onset or end of growth there is unsure. At 225 °C in optB88-vdW the cycles don't settle, but swing, and their mean is given. Such swings need the model's uniform layer, and may not be real. Up to 400 °C the film is etched as RuO4 in only some functionals (350 to 400 °C in RPBE), so that may be their error.", "optB88-vdW": 50.0, "RPBE": 0.0}, {"member": "RuH2(PF3)4", "note": "RuO2 leaves as fast as its vapour pressure in the model allows at 500 °C in RPBE. That rate is an upper bound, and the pressure can be several powers of ten off, so any etching, onset or end of growth there is unsure. Only thresholds tell the two apart, so it may still rise in step with the dose. Up to 400 °C the film is etched as RuO4 in only some functionals (350 to 400 °C in RPBE), so that may be their error.", "rev-vdW-DF2": 0.0, "optB88-vdW": 50.0, "RPBE": 0.0}, {"member": "[RuCl2(CO)3]2", "note": "The precursor's carbon has no sink in the model's main runs, so any that stays shuts the face, and limits the growth by assumption. A lack of deposition by the precursor alone, or a window's upper end, is therefore no sign that it's stable. In the other limit, if its carbon can also become graphite with no barrier, which may be too easy, the precursor alone first goes on depositing at 300 °C in rev-vdW-DF2. RuCl3 (which is assumed to be as volatile as RuI3) or RuO2 leaves as fast as its vapour pressure in the model allows at 425 to 475 °C in rev-vdW-DF2; 375 to 550 °C in r²SCAN+rVV10; 425 to 525 °C in optB88-vdW; 500 °C in RPBE. That rate is an upper bound, and the pressure can be several powers of ten off, so any etching, onset or end of growth there is unsure. Up to 400 °C the film is etched as RuO4 in only some functionals (350 to 400 °C in RPBE), so that may be their error.", "rev-vdW-DF2": 0.0, "r²SCAN+rVV10": 0.0, "optB88-vdW": 0.0, "RPBE": 0.0}]}]}